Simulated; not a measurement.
{"series": "Thermal ALD on Ru(0001) with NH3", "what_changes": "the metal's precursor", "about": "These values are gathered from the members' own records, and the series may have further members that aren't given here. A pair of members is compared in the methods that have both. The methods disagree on it if two put it in opposite orders, each by more than any stated margin, and it's otherwise too close to tell if one is within that margin. Signs are counted likewise. A percentage is null where the mean size is within the margin. Agreement between methods doesn't show that they're right.", "quantities": [{"quantity": "the lowest temperature at which the film grows, limited or not, in K", "methods_and_checks": ["Our own mean-field simulations of thermal ALD on one face of the film, every 25 °C from 50 to 650 °C, with rate constants from plane-wave DFT: rev-vdW-DF2's structures and vibrations, and each functional's single points. Doses are 10 Pa of the precursor for 2 s and 100 Pa of each co-reactant for 10 s. optB88-vdW is close kin to rev-vdW-DF2, and RPBE has no dispersion, which can give a molecule a false barrier to landing. The model has only the film's own surface and buries free carbon only where a quantity says so, so it can miss the decomposition that ends a real window. It assumes that by-products never return, so that an uphill cycle can run, that a dose of Si or B limits itself, and that just one layer of a compound film can react in a cycle, and mixes freely. It also assumes that H and a co-reactant's own species don't crowd the precursor's, though in DFT's layers they do. Many windows rest on that, so a note gives rev-vdW-DF2's value with shared crowding where it differs. Each cycle has its own list of steps, whose choice can change a carbon-bearing precursor's growth hundreds of times, and decide whether there is any. A full layer can jam, since a step's products need their whole size in it, which can give a false lack of growth. Growth can be very sensitive to those sizes: making one residue 7% smaller cut one cycle's a hundredfold, and giving fragments that differ only in H their own sizes, in place of one, moved some onsets by over 200 K, in several functionals alike. Growth counts as the film's where it's near its composition, the precursor doesn't go on depositing with its residues, and no one foreign solid stays favoured, with over one atom a nm² of its foreign elements on the face, through all the doses (in unlimited growth, the precursor's) of the last cycle, or of most of the last ones where they swing. One usually is after some dose, so a real film may be impure. Growth doesn't count as self-limited where a longer dose of the precursor, or of a co-reactant with Al or Zn, was found to raise the deposit steeply, to several layers. All four functionals put every checked deposition from a halide, a carbonyl or RuO4 too far uphill, by about half of its enthalpy's mean size, so a lack of growth, or etching, may be false even where they agree. This model missed our pass mark against published processes (70% of each outcome right, and temperatures within 50 K, better than guessing their median and 75% in order). So did an earlier version, whose cases guided its changes. It ran at its own doses, on flat faces, and is fitted to no case, but wasn't built blind to any. Growth counted, self-limited or not, at any temperature that the paper tried, unless one foreign solid stayed favoured. The figures are rev-vdW-DF2's. Its new cases are too few for a pass. Of 6 processes that grew the metal, it grew it in 3, but all of those are just old cases with one more dose. In 6 that grew an oxide or a nitride, it grew no metal, but nothing else either. For 7 precursors, its temperatures of decomposition were a mean 219 K from the published ones (42% of the absolute temperature; +162 K with its sign), or 120 K (23%; +40 K) if their carbon can become graphite, against 85 K for guessing their median. Many of the published ones are only upper bounds, and one is disputed. On the old cases, which are no test of the changes, it grew the metal in 19 of the 24 that did (RPBE in 4, and rev-vdW-DF2 in 2 if every adsorbate crowds every other), and wrongly in 3 of the 11 that didn't. It was off by 78 K (16%; +58 K) in 18 lowest reported temperatures of growth, against 47 K for guessing, and by 267 K (50%; +255 K) in 8 of decomposition, or 126 K (24%; +37 K) with graphite, against 86 K. Temperatures outside 50 to 650 °C count as those ends, and without graphite 9 of the 15 precursors didn't decompose below 650 °C. Most of the processes that grew the metal burn the ligands of Ru, Rh or Ir, and none confirms the model's growth from a chloride, or of a silicide or an aluminide. The model also missed our pass mark on published processes for Co, Cu, Ni, Pt, W and four nitrides, with no silicide or aluminide among them. They were listed beforehand, but the model was then changed after runs on closely related cycles, and a few weren't calculated. In rev-vdW-DF2 it grew the metal in 13 of 15 that did (7 if every adsorbate crowds every other, and 4 in RPBE), though two of those were only a Cu precursor's own decomposition. The count stayed at 13 until more of nitrogen's steps were added, which made it 14, but that came after these results had been seen, so the gain is no test. It grew the metal in just 2 of 12 more that had been set aside as poorer tests. It grew a conducting nitride in 2 of 10 that did, and only from 450 °C. Of 28 that gave an oxide, another nitride or nothing, it wrongly grew the conductor in 11 (4 with that crowding), and nothing in 14. With O₂ or O₃ as the only co-reactant, all 12 processes of Co, Cu, Ni and W really gave oxides, but it gave the metal in 7. It was off by a mean 122 K (23% of the absolute temperature; +89 K with its sign) in 11 lowest reported temperatures of growth, most of all on the nitrides, against 79 K for guessing their median. In 11 temperatures of decomposition, many only bounds and none on Cu or Ni, it was off by 264 K (51%; +264 K), or 135 K (26%; +84 K) with graphite, against 66 K. Those figures count as 650 °C the 2 that didn't grow below that, and the 7 that didn't decompose (1 with graphite)."], "members": [{"member": "Ru(C2H5)Cp(CO)2", "note": "With shared crowding, none. The cycles already deposit from 648 K in rev-vdW-DF2 (solid C), 698 K in r²SCAN+rVV10 (solid C) and 648 K in optB88-vdW (solid C), and only the favouring of that solid keeps this from counting. How much of it would form wasn't calculated. The precursor's carbon has no sink in the model's main runs, so any that stays shuts the face, and limits the growth by assumption. A lack of deposition by the precursor alone, or a window's upper end, is therefore no sign that it's stable. In the other limit, if its carbon can also become graphite with no barrier, which may be too easy, the precursor alone first goes on depositing at 375 °C in rev-vdW-DF2. Only bare C atoms and chains become graphite, so any other fragments can jam the face, and delay that by over 100 K. At 400 and 475 °C in rev-vdW-DF2; 400 and 475 °C in optB88-vdW the cycles don't settle, but swing, and their mean is given. Such swings need the model's uniform layer, and may not be real."}, {"member": "Ru(C6H6)(chd)", "note": "None up to 923 K in RPBE. With shared crowding, 773 K. How much of it would form wasn't calculated. At 400 °C rev-vdW-DF2 favours solid C after Ru(C6H6)(chd), by 0.68 eV an atom. The model keeps such atoms on top, for another dose to remove, so a real film may be less pure, or that solid. The precursor's carbon has no sink in the model's main runs, so any that stays shuts the face, and limits the growth by assumption. A lack of deposition by the precursor alone, or a window's upper end, is therefore no sign that it's stable. In the other limit, if its carbon can also become graphite with no barrier, which may be too easy, the precursor alone first goes on depositing at 50 °C in rev-vdW-DF2. Only bare C atoms and chains become graphite, so any other fragments can jam the face, and delay that by over 100 K. Growth counts as self-limited at 350 to 650 °C in rev-vdW-DF2; 400 to 650 °C in r²SCAN+rVV10; 350 to 650 °C in optB88-vdW, though it's unlimited at a lower temperature. Only thresholds tell the two apart, so it may still rise in step with the dose. ", "rev-vdW-DF2": 673.0, "optB88-vdW": 698.0}, {"member": "Ru(C6H6)(tmm)", "note": "None up to 923 K in RPBE. With shared crowding, none. The cycles already deposit from 648 K in rev-vdW-DF2 (solid C), 673 K in r²SCAN+rVV10 (solid C) and 623 K in optB88-vdW (solid C), and only the favouring of that solid keeps this from counting. How much of it would form wasn't calculated. At 400 °C rev-vdW-DF2 favours solid C after Ru(C6H6)(tmm), by 0.88 eV an atom. The model keeps such atoms on top, for another dose to remove, so a real film may be less pure, or that solid. The precursor's carbon has no sink in the model's main runs, so any that stays shuts the face, and limits the growth by assumption. A lack of deposition by the precursor alone, or a window's upper end, is therefore no sign that it's stable. In the other limit, if its carbon can also become graphite with no barrier, which may be too easy, the precursor alone first goes on depositing at 275 °C in rev-vdW-DF2. Only bare C atoms and chains become graphite, so any other fragments can jam the face, and delay that by over 100 K.", "rev-vdW-DF2": 673.0, "optB88-vdW": 673.0}, {"member": "Ru(CH2CHCH2)2(cod)", "note": "None up to 923 K in RPBE. With shared crowding, none. The cycles already deposit from 673 K in rev-vdW-DF2 (solid C), 698 K in r²SCAN+rVV10 (solid C) and 648 K in optB88-vdW (solid C), and only the favouring of that solid keeps this from counting. How much of it would form wasn't calculated. The precursor's carbon has no sink in the model's main runs, so any that stays shuts the face, and limits the growth by assumption. A lack of deposition by the precursor alone, or a window's upper end, is therefore no sign that it's stable. In the other limit, if its carbon can also become graphite with no barrier, which may be too easy, the precursor alone first goes on depositing at 350 °C in rev-vdW-DF2. Only bare C atoms and chains become graphite, so any other fragments can jam the face, and delay that by over 100 K. At 400 °C in r²SCAN+rVV10; 350 °C in optB88-vdW the cycles don't settle, but swing, and their mean is given. Such swings need the model's uniform layer, and may not be real.", "rev-vdW-DF2": 698.0, "optB88-vdW": 698.0}, {"member": "Ru(CH2CHCHCH2)(CO)3", "note": "With shared crowding, none. The cycles already deposit from 673 K in rev-vdW-DF2 (solid C), 698 K in r²SCAN+rVV10 (solid C), 648 K in optB88-vdW (solid C) and 773 K in RPBE (solid C), and only the favouring of that solid keeps this from counting. How much of it would form wasn't calculated. As the precursor lands, a ligand already lets go of much of its hold on the metal, so its binding includes that, and its first barriers aren't those of the whole molecule. Whether a search finds such a form is partly chance, and can make similar precursors' binding differ by over 2 eV. The precursor's carbon has no sink in the model's main runs, so any that stays shuts the face, and limits the growth by assumption. A lack of deposition by the precursor alone, or a window's upper end, is therefore no sign that it's stable. In the other limit, if its carbon can also become graphite with no barrier, which may be too easy, the precursor alone first goes on depositing at 250 °C in rev-vdW-DF2. Only bare C atoms and chains become graphite, so any other fragments can jam the face, and delay that by over 100 K.", "rev-vdW-DF2": 698.0, "optB88-vdW": 698.0, "RPBE": 923.0}, {"member": "Ru(CH2CHCHCH2)(PhEt)", "note": "With shared crowding, none. The cycles already deposit from 648 K in rev-vdW-DF2 (solid C), 698 K in r²SCAN+rVV10 (solid C), 648 K in optB88-vdW (solid C) and 798 K in RPBE (solid C), and only the favouring of that solid keeps this from counting. How much of it would form wasn't calculated. As the precursor lands, a ligand already lets go of much of its hold on the metal, so its binding includes that, and its first barriers aren't those of the whole molecule. Whether a search finds such a form is partly chance, and can make similar precursors' binding differ by over 2 eV. The precursor's carbon has no sink in the model's main runs, so any that stays shuts the face, and limits the growth by assumption. A lack of deposition by the precursor alone, or a window's upper end, is therefore no sign that it's stable. In the other limit, if its carbon can also become graphite with no barrier, which may be too easy, the precursor alone first goes on depositing at 200 °C in rev-vdW-DF2. Only bare C atoms and chains become graphite, so any other fragments can jam the face, and delay that by over 100 K.", "rev-vdW-DF2": 698.0, "optB88-vdW": 698.0}, {"member": "Ru(CH3)Cp(CO)2", "note": "With shared crowding, none. How much of it would form wasn't calculated. The precursor's carbon has no sink in the model's main runs, so any that stays shuts the face, and limits the growth by assumption. A lack of deposition by the precursor alone, or a window's upper end, is therefore no sign that it's stable. In the other limit, if its carbon can also become graphite with no barrier, which may be too easy, the precursor alone first goes on depositing at 400 °C in rev-vdW-DF2. Only bare C atoms and chains become graphite, so any other fragments can jam the face, and delay that by over 100 K. At 400 and 500 °C in rev-vdW-DF2; 525 °C in r²SCAN+rVV10; 400 and 475 °C in optB88-vdW the cycles don't settle, but swing, and their mean is given. Such swings need the model's uniform layer, and may not be real.", "rev-vdW-DF2": 773.0, "r²SCAN+rVV10": 798.0, "RPBE": 873.0}, {"member": "Ru(CO)5", "note": "Perhaps lower in optB88-vdW and RPBE. The precursor's carbon has no sink in the model's main runs, so any that stays shuts the face, and limits the growth by assumption. A lack of deposition by the precursor alone, or a window's upper end, is therefore no sign that it's stable. In the other limit, if its carbon can also become graphite with no barrier, which may be too easy, the precursor alone first goes on depositing at 75 °C in rev-vdW-DF2. Only bare C atoms and chains become graphite, so any other fragments can jam the face, and delay that by over 100 K.", "rev-vdW-DF2": 348.0}, {"member": "Ru(EtCp)(dmpd)", "note": "None up to 923 K in RPBE. With shared crowding, none. How much of it would form wasn't calculated. At 450 °C rev-vdW-DF2 favours solid C after Ru(EtCp)(dmpd), by 0.80 eV an atom. The model keeps such atoms on top, for another dose to remove, so a real film may be less pure, or that solid. The precursor's carbon has no sink in the model's main runs, so any that stays shuts the face, and limits the growth by assumption. A lack of deposition by the precursor alone, or a window's upper end, is therefore no sign that it's stable. In the other limit, if its carbon can also become graphite with no barrier, which may be too easy, the precursor alone first goes on depositing at 250 °C in rev-vdW-DF2. Only bare C atoms and chains become graphite, so any other fragments can jam the face, and delay that by over 100 K.", "r²SCAN+rVV10": 773.0, "optB88-vdW": 698.0}, {"member": "Ru(EtCp)2", "note": "None up to 923 K in RPBE. With shared crowding, 773 K. The cycles already deposit from 648 K in rev-vdW-DF2 (solid C), 698 K in r²SCAN+rVV10 (solid C) and 623 K in optB88-vdW (solid C), and only the favouring of that solid keeps this from counting. How much of it would form wasn't calculated. The precursor's carbon has no sink in the model's main runs, so any that stays shuts the face, and limits the growth by assumption. A lack of deposition by the precursor alone, or a window's upper end, is therefore no sign that it's stable. In the other limit, if its carbon can also become graphite with no barrier, which may be too easy, the precursor alone first goes on depositing at 250 °C in rev-vdW-DF2. Only bare C atoms and chains become graphite, so any other fragments can jam the face, and delay that by over 100 K.", "rev-vdW-DF2": 698.0, "optB88-vdW": 673.0}, {"member": "Ru(Me-amd)2(CO)2", "note": "None up to 923 K in RPBE. The cycles already deposit from 473 K in rev-vdW-DF2 (solid C), 498 K in r²SCAN+rVV10 (solid C) and 473 K in optB88-vdW (solid C), and only the favouring of that solid keeps this from counting. How much of it would form wasn't calculated. At 350 °C rev-vdW-DF2 favours solid C after Ru(Me-amd)2(CO)2, by 1.01 eV an atom. The model keeps such atoms on top, for another dose to remove, so a real film may be less pure, or that solid. As the precursor lands, a ligand already lets go of much of its hold on the metal, so its binding includes that, and its first barriers aren't those of the whole molecule. Whether a search finds such a form is partly chance, and can make similar precursors' binding differ by over 2 eV. The precursor's carbon has no sink in the model's main runs, so any that stays shuts the face, and limits the growth by assumption. A lack of deposition by the precursor alone, or a window's upper end, is therefore no sign that it's stable. In the other limit, if its carbon can also become graphite with no barrier, which may be too easy, the precursor alone first goes on depositing at 175 °C in rev-vdW-DF2. Only bare C atoms and chains become graphite, so any other fragments can jam the face, and delay that by over 100 K.", "rev-vdW-DF2": 573.0, "r²SCAN+rVV10": 623.0, "optB88-vdW": 598.0}, {"member": "Ru(MeCp)2", "note": "None up to 923 K in RPBE. With shared crowding, 798 K. The cycles already deposit from 673 K in rev-vdW-DF2 (solid C), 698 K in r²SCAN+rVV10 (solid C) and 623 K in optB88-vdW (solid C), and only the favouring of that solid keeps this from counting. How much of it would form wasn't calculated. The precursor's carbon has no sink in the model's main runs, so any that stays shuts the face, and limits the growth by assumption. A lack of deposition by the precursor alone, or a window's upper end, is therefore no sign that it's stable. In the other limit, if its carbon can also become graphite with no barrier, which may be too easy, the precursor alone first goes on depositing at 375 °C in rev-vdW-DF2. Only bare C atoms and chains become graphite, so any other fragments can jam the face, and delay that by over 100 K.", "rev-vdW-DF2": 698.0, "optB88-vdW": 698.0}, {"member": "Ru(PF3)5", "note": "None up to 923 K in rev-vdW-DF2, r²SCAN+rVV10, optB88-vdW and RPBE."}, {"member": "Ru(PhEt)(chd)", "note": "None up to 923 K in RPBE. With shared crowding, 898 K. How much of it would form wasn't calculated. The precursor's carbon has no sink in the model's main runs, so any that stays shuts the face, and limits the growth by assumption. A lack of deposition by the precursor alone, or a window's upper end, is therefore no sign that it's stable. In the other limit, if its carbon can also become graphite with no barrier, which may be too easy, the precursor alone first goes on depositing at 225 °C in rev-vdW-DF2. Only bare C atoms and chains become graphite, so any other fragments can jam the face, and delay that by over 100 K.", "rev-vdW-DF2": 698.0, "optB88-vdW": 698.0}, {"member": "Ru(acac)2(CO)2", "note": "None up to 923 K in RPBE. With shared crowding, 773 K. The cycles already deposit from 598 K in rev-vdW-DF2 (solid C), 623 K in r²SCAN+rVV10 (solid C) and 598 K in optB88-vdW (solid C), and only the favouring of that solid keeps this from counting. How much of it would form wasn't calculated. At 400 °C rev-vdW-DF2 favours solid C after Ru(acac)2(CO)2, by 0.90 eV an atom. The model keeps such atoms on top, for another dose to remove, so a real film may be less pure, or that solid. The precursor's carbon has no sink in the model's main runs, so any that stays shuts the face, and limits the growth by assumption. A lack of deposition by the precursor alone, or a window's upper end, is therefore no sign that it's stable. In the other limit, if its carbon can also become graphite with no barrier, which may be too easy, the precursor alone first goes on depositing at 175 °C in rev-vdW-DF2. Only bare C atoms and chains become graphite, so any other fragments can jam the face, and delay that by over 100 K.", "rev-vdW-DF2": 648.0, "r²SCAN+rVV10": 698.0, "optB88-vdW": 673.0}, {"member": "Ru(acac)3", "note": "None up to 923 K in RPBE. With shared crowding, 773 K. The cycles already deposit from 598 K in rev-vdW-DF2 (solid C), 623 K in r²SCAN+rVV10 (solid C) and 598 K in optB88-vdW (solid C), and only the favouring of that solid keeps this from counting. How much of it would form wasn't calculated. At 400 °C rev-vdW-DF2 favours solid C after Ru(acac)3, by 0.80 eV an atom. The model keeps such atoms on top, for another dose to remove, so a real film may be less pure, or that solid. The precursor's carbon has no sink in the model's main runs, so any that stays shuts the face, and limits the growth by assumption. A lack of deposition by the precursor alone, or a window's upper end, is therefore no sign that it's stable. In the other limit, if its carbon can also become graphite with no barrier, which may be too easy, the precursor alone first goes on depositing at 175 °C in rev-vdW-DF2. Only bare C atoms and chains become graphite, so any other fragments can jam the face, and delay that by over 100 K. At 325 °C in rev-vdW-DF2; 300 °C in optB88-vdW the cycles don't settle, but swing, and their mean is given. Such swings need the model's uniform layer, and may not be real.", "rev-vdW-DF2": 648.0, "r²SCAN+rVV10": 698.0, "optB88-vdW": 648.0}, {"member": "Ru(chd)(CO)3", "note": "None up to 923 K in rev-vdW-DF2 and r²SCAN+rVV10. With shared crowding, 423 K. How much of it would form wasn't calculated. The precursor's carbon has no sink in the model's main runs, so any that stays shuts the face, and limits the growth by assumption. A lack of deposition by the precursor alone, or a window's upper end, is therefore no sign that it's stable. In the other limit, if its carbon can also become graphite with no barrier, which may be too easy, the precursor alone first goes on depositing at 100 °C in rev-vdW-DF2. Only bare C atoms and chains become graphite, so any other fragments can jam the face, and delay that by over 100 K.", "optB88-vdW": 348.0}, {"member": "Ru(cod)(CO)3", "note": "With shared crowding, none. The cycles already deposit from 648 K in rev-vdW-DF2 (solid C), 698 K in r²SCAN+rVV10 (solid C), 648 K in optB88-vdW (solid C) and 823 K in RPBE (solid C), and only the favouring of that solid keeps this from counting. How much of it would form wasn't calculated. The precursor's carbon has no sink in the model's main runs, so any that stays shuts the face, and limits the growth by assumption. A lack of deposition by the precursor alone, or a window's upper end, is therefore no sign that it's stable. In the other limit, if its carbon can also become graphite with no barrier, which may be too easy, the precursor alone first goes on depositing at 325 °C in rev-vdW-DF2. Only bare C atoms and chains become graphite, so any other fragments can jam the face, and delay that by over 100 K. At 375 to 425 °C in rev-vdW-DF2; 375 to 400 °C in optB88-vdW the cycles don't settle, but swing, and their mean is given. Such swings need the model's uniform layer, and may not be real.", "rev-vdW-DF2": 698.0, "RPBE": 923.0}, {"member": "Ru(cymene)(chd)", "note": "None up to 923 K in RPBE. With shared crowding, 823 K. The cycles already deposit from 648 K in rev-vdW-DF2 (solid C), 698 K in r²SCAN+rVV10 (solid C) and 648 K in optB88-vdW (solid C), and only the favouring of that solid keeps this from counting. How much of it would form wasn't calculated. The precursor's carbon has no sink in the model's main runs, so any that stays shuts the face, and limits the growth by assumption. A lack of deposition by the precursor alone, or a window's upper end, is therefore no sign that it's stable. In the other limit, if its carbon can also become graphite with no barrier, which may be too easy, the precursor alone first goes on depositing at 250 °C in rev-vdW-DF2. Only bare C atoms and chains become graphite, so any other fragments can jam the face, and delay that by over 100 K. At 350 to 400 °C in rev-vdW-DF2; 400 °C in r²SCAN+rVV10; 350 °C in optB88-vdW the cycles don't settle, but swing, and their mean is given. Such swings need the model's uniform layer, and may not be real.", "rev-vdW-DF2": 698.0, "optB88-vdW": 698.0}, {"member": "Ru(cymene)(tmm)", "note": "None up to 923 K in RPBE. With shared crowding, none. The cycles already deposit from 623 K in rev-vdW-DF2 (solid C), 673 K in r²SCAN+rVV10 (solid C) and 648 K in optB88-vdW (solid C), and only the favouring of that solid keeps this from counting. How much of it would form wasn't calculated. The precursor's carbon has no sink in the model's main runs, so any that stays shuts the face, and limits the growth by assumption. A lack of deposition by the precursor alone, or a window's upper end, is therefore no sign that it's stable. In the other limit, if its carbon can also become graphite with no barrier, which may be too easy, the precursor alone first goes on depositing at 250 °C in rev-vdW-DF2. Only bare C atoms and chains become graphite, so any other fragments can jam the face, and delay that by over 100 K.", "rev-vdW-DF2": 698.0, "optB88-vdW": 698.0}, {"member": "Ru(dmbd)(CO)3", "note": "With shared crowding, none. The cycles already deposit from 623 K in rev-vdW-DF2 (solid C), 648 K in r²SCAN+rVV10 (solid C), 598 K in optB88-vdW (solid C) and 823 K in RPBE (solid C), and only the favouring of that solid keeps this from counting. How much of it would form wasn't calculated. At 400 °C rev-vdW-DF2 favours solid C after Ru(dmbd)(CO)3, by 1.12 eV an atom. The model keeps such atoms on top, for another dose to remove, so a real film may be less pure, or that solid. The precursor's carbon has no sink in the model's main runs, so any that stays shuts the face, and limits the growth by assumption. A lack of deposition by the precursor alone, or a window's upper end, is therefore no sign that it's stable. In the other limit, if its carbon can also become graphite with no barrier, which may be too easy, the precursor alone first goes on depositing at 275 °C in rev-vdW-DF2. Only bare C atoms and chains become graphite, so any other fragments can jam the face, and delay that by over 100 K.", "rev-vdW-DF2": 673.0, "optB88-vdW": 698.0, "RPBE": 898.0}, {"member": "Ru(dmpd)2", "note": "None up to 923 K in RPBE. With shared crowding, 898 K. The cycles already deposit from 623 K in rev-vdW-DF2 (solid C), 673 K in r²SCAN+rVV10 (solid C) and 623 K in optB88-vdW (solid C), and only the favouring of that solid keeps this from counting. How much of it would form wasn't calculated. At 400 °C rev-vdW-DF2 favours solid C after Ru(dmpd)2, by 1.06 eV an atom. The model keeps such atoms on top, for another dose to remove, so a real film may be less pure, or that solid. The precursor's carbon has no sink in the model's main runs, so any that stays shuts the face, and limits the growth by assumption. A lack of deposition by the precursor alone, or a window's upper end, is therefore no sign that it's stable. In the other limit, if its carbon can also become graphite with no barrier, which may be too easy, the precursor alone first goes on depositing at 200 °C in rev-vdW-DF2. Only bare C atoms and chains become graphite, so any other fragments can jam the face, and delay that by over 100 K. At 350 °C in rev-vdW-DF2; 400 °C in r²SCAN+rVV10 the cycles don't settle, but swing, and their mean is given. Such swings need the model's uniform layer, and may not be real.", "rev-vdW-DF2": 673.0, "r²SCAN+rVV10": 698.0, "optB88-vdW": 673.0}, {"member": "Ru(hfac)2(CO)2", "note": "None up to 923 K in RPBE. With shared crowding, 798 K. The cycles already deposit from 598 K in rev-vdW-DF2 (solid C), 623 K in r²SCAN+rVV10 (solid C) and 598 K in optB88-vdW (solid C), and only the favouring of that solid keeps this from counting. How much of it would form wasn't calculated. At 400 °C rev-vdW-DF2 favours solid C after Ru(hfac)2(CO)2, by 0.34 eV an atom. The model keeps such atoms on top, for another dose to remove, so a real film may be less pure, or that solid. The precursor's carbon has no sink in the model's main runs, so any that stays shuts the face, and limits the growth by assumption. A lack of deposition by the precursor alone, or a window's upper end, is therefore no sign that it's stable. In the other limit, if its carbon can also become graphite with no barrier, which may be too easy, the precursor alone still stops up to 650 °C in rev-vdW-DF2. Other residues, or fragments that don't reach bare C, can still shut the face, so that is no sign of stability either.", "rev-vdW-DF2": 648.0, "r²SCAN+rVV10": 673.0, "optB88-vdW": 648.0}, {"member": "Ru(tmm)(CO)3", "note": "None up to 923 K in rev-vdW-DF2, r²SCAN+rVV10 and optB88-vdW. The cycles already deposit from 598 K in rev-vdW-DF2 (solid C), 573 K in optB88-vdW (solid C) and 798 K in RPBE (solid C), and only the favouring of that solid keeps this from counting. How much of it would form wasn't calculated. The precursor's carbon has no sink in the model's main runs, so any that stays shuts the face, and limits the growth by assumption. A lack of deposition by the precursor alone, or a window's upper end, is therefore no sign that it's stable. In the other limit, if its carbon can also become graphite with no barrier, which may be too easy, the precursor alone first goes on depositing at 300 °C in rev-vdW-DF2. Only bare C atoms and chains become graphite, so any other fragments can jam the face, and delay that by over 100 K.", "RPBE": 898.0}, {"member": "Ru3(CO)12", "note": "Perhaps lower in RPBE. The precursor's carbon has no sink in the model's main runs, so any that stays shuts the face, and limits the growth by assumption. A lack of deposition by the precursor alone, or a window's upper end, is therefore no sign that it's stable. In the other limit, if its carbon can also become graphite with no barrier, which may be too easy, the precursor alone first goes on depositing at 100 °C in rev-vdW-DF2. Only bare C atoms and chains become graphite, so any other fragments can jam the face, and delay that by over 100 K.", "rev-vdW-DF2": 348.0, "r²SCAN+rVV10": 398.0, "optB88-vdW": 348.0}, {"member": "RuCl4", "note": "RuCl3 (which is assumed to be as volatile as RuI3) leaves as fast as its vapour pressure in the model allows at 400 to 575 °C in rev-vdW-DF2; 350 to 600 °C in r²SCAN+rVV10; 425 to 625 °C in optB88-vdW. That rate is an upper bound, and the pressure can be several powers of ten off, so any etching, onset or end of growth there is unsure. Each functional takes free RuCl4 at its own lowest spin, with 0 unpaired electrons in rev-vdW-DF2, but 4 in r²SCAN+rVV10. On the face they all began from rev-vdW-DF2's spin, so one that favours another may bind it too weakly, by up to several tenths of an eV.", "rev-vdW-DF2": 498.0, "r²SCAN+rVV10": 548.0, "optB88-vdW": 498.0, "RPBE": 698.0}, {"member": "RuCp2", "note": "None up to 923 K in RPBE. With shared crowding, none. How much of it would form wasn't calculated. The precursor's carbon has no sink in the model's main runs, so any that stays shuts the face, and limits the growth by assumption. A lack of deposition by the precursor alone, or a window's upper end, is therefore no sign that it's stable. In the other limit, if its carbon can also become graphite with no barrier, which may be too easy, the precursor alone first goes on depositing at 375 °C in rev-vdW-DF2. Only bare C atoms and chains become graphite, so any other fragments can jam the face, and delay that by over 100 K. At 400 and 500 °C in rev-vdW-DF2; 550 °C in r²SCAN+rVV10; 400 and 475 °C in optB88-vdW the cycles don't settle, but swing, and their mean is given. Such swings need the model's uniform layer, and may not be real.", "rev-vdW-DF2": 773.0, "r²SCAN+rVV10": 823.0}, {"member": "RuF5", "note": "None up to 923 K in RPBE. RuF4 (which is assumed to be as volatile as RhF4) leaves as fast as its vapour pressure in the model allows at 175 to 200 °C in r²SCAN+rVV10; 150 °C in optB88-vdW. That rate is an upper bound, and the pressure can be several powers of ten off, so any etching, onset or end of growth there is unsure. Up to 400 °C the film is etched as RuF4 (which is assumed to be as volatile as RhF4) in only some functionals (350 to 400 °C in RPBE), so that may be their error.", "rev-vdW-DF2": 648.0, "r²SCAN+rVV10": 673.0, "optB88-vdW": 648.0}, {"member": "RuH2(PF3)4", "note": "None up to 923 K in RPBE. Perhaps lower in rev-vdW-DF2, r²SCAN+rVV10 and optB88-vdW."}, {"member": "RuO4", "note": "None up to 923 K in RPBE. With shared crowding, 823 K. The cycles already deposit from 648 K in r²SCAN+rVV10 (solid RuO2) and 623 K in optB88-vdW (solid RuO2), and only the favouring of that solid keeps this from counting. How much of it would form wasn't calculated. At 375 °C rev-vdW-DF2 favours solid RuO2 after RuO4, by 0.19 eV an atom. The model keeps such atoms on top, for another dose to remove, so a real film may be less pure, or that solid. RuO3 leaves as fast as its vapour pressure in the model allows at 425 to 650 °C in rev-vdW-DF2; 625 to 650 °C in r²SCAN+rVV10; 450 to 650 °C in optB88-vdW. That rate is an upper bound, and the pressure can be several powers of ten off, so any etching, onset or end of growth there is unsure. Up to 400 °C the film is etched as RuO3 in only some functionals (375 to 400 °C in RPBE), so that may be their error. At 375 °C that gas's vapour pressure is about 1e-7 Pa in rev-vdW-DF2, 1e-12 Pa in r²SCAN+rVV10, 1e-7 Pa in optB88-vdW and 1e4 Pa in RPBE.", "rev-vdW-DF2": 623.0, "r²SCAN+rVV10": 698.0, "optB88-vdW": 673.0}, {"member": "RuOF4", "note": "None up to 923 K in RPBE. With shared crowding, 773 K. At 450 °C rev-vdW-DF2 favours solid RuO2 after RuOF4, by 0.34 eV an atom. The model keeps such atoms on top, for another dose to remove, so a real film may be less pure, or that solid. RuF4 (which is assumed to be as volatile as RhF4) or RuOF3 (which is assumed to be as volatile as MoOF3) leaves as fast as its vapour pressure in the model allows at 100 °C in rev-vdW-DF2; 150 to 175 °C in r²SCAN+rVV10; 150 °C in optB88-vdW. That rate is an upper bound, and the pressure can be several powers of ten off, so any etching, onset or end of growth there is unsure. Up to 400 °C the film is etched as RuOF3 (which is assumed to be as volatile as MoOF3) in only some functionals (350 to 400 °C in RPBE), so that may be their error. Up to 400 °C the film is etched as RuF4 (which is assumed to be as volatile as RhF4) in only some functionals (300 to 325 °C in RPBE), so that may be their error. Whether the film grows up to 400 °C in rev-vdW-DF2 is reversed if a metal atom can join or leave the film with one halogen, as at a kink.", "r²SCAN+rVV10": 773.0}, {"member": "[RuCl2(CO)3]2", "note": "With shared crowding, 573 K. Its outcome depends on steps whose tops weren't found. The precursor's carbon has no sink in the model's main runs, so any that stays shuts the face, and limits the growth by assumption. A lack of deposition by the precursor alone, or a window's upper end, is therefore no sign that it's stable. In the other limit, if its carbon can also become graphite with no barrier, which may be too easy, the precursor alone first goes on depositing at 300 °C in rev-vdW-DF2. Only bare C atoms and chains become graphite, so any other fragments can jam the face, and delay that by over 100 K. RuCl3 (which is assumed to be as volatile as RuI3) leaves as fast as its vapour pressure in the model allows at 425 to 475 °C in rev-vdW-DF2; 375 to 550 °C in r²SCAN+rVV10; 425 to 525 °C in optB88-vdW. That rate is an upper bound, and the pressure can be several powers of ten off, so any etching, onset or end of growth there is unsure.", "rev-vdW-DF2": 548.0, "r²SCAN+rVV10": 623.0, "optB88-vdW": 573.0, "RPBE": 623.0}]}, {"quantity": "the lowest temperature at which the precursor by itself goes on depositing its metal, or a carbide, nitride, oxide or phosphide of it, in K", "methods_and_checks": ["Our own mean-field simulations of thermal ALD on one face of the film, every 25 °C from 50 to 650 °C, with rate constants from plane-wave DFT: rev-vdW-DF2's structures and vibrations, and each functional's single points. Doses are 10 Pa of the precursor for 2 s and 100 Pa of each co-reactant for 10 s. optB88-vdW is close kin to rev-vdW-DF2, and RPBE has no dispersion, which can give a molecule a false barrier to landing. The model has only the film's own surface and buries free carbon only where a quantity says so, so it can miss the decomposition that ends a real window. It assumes that by-products never return, so that an uphill cycle can run, that a dose of Si or B limits itself, and that just one layer of a compound film can react in a cycle, and mixes freely. It also assumes that H and a co-reactant's own species don't crowd the precursor's, though in DFT's layers they do. Many windows rest on that, so a note gives rev-vdW-DF2's value with shared crowding where it differs. Each cycle has its own list of steps, whose choice can change a carbon-bearing precursor's growth hundreds of times, and decide whether there is any. A full layer can jam, since a step's products need their whole size in it, which can give a false lack of growth. Growth can be very sensitive to those sizes: making one residue 7% smaller cut one cycle's a hundredfold, and giving fragments that differ only in H their own sizes, in place of one, moved some onsets by over 200 K, in several functionals alike. Growth counts as the film's where it's near its composition, the precursor doesn't go on depositing with its residues, and no one foreign solid stays favoured, with over one atom a nm² of its foreign elements on the face, through all the doses (in unlimited growth, the precursor's) of the last cycle, or of most of the last ones where they swing. One usually is after some dose, so a real film may be impure. Growth doesn't count as self-limited where a longer dose of the precursor, or of a co-reactant with Al or Zn, was found to raise the deposit steeply, to several layers. All four functionals put every checked deposition from a halide, a carbonyl or RuO4 too far uphill, by about half of its enthalpy's mean size, so a lack of growth, or etching, may be false even where they agree. This model missed our pass mark against published processes (70% of each outcome right, and temperatures within 50 K, better than guessing their median and 75% in order). So did an earlier version, whose cases guided its changes. It ran at its own doses, on flat faces, and is fitted to no case, but wasn't built blind to any. Growth counted, self-limited or not, at any temperature that the paper tried, unless one foreign solid stayed favoured. The figures are rev-vdW-DF2's. Its new cases are too few for a pass. Of 6 processes that grew the metal, it grew it in 3, but all of those are just old cases with one more dose. In 6 that grew an oxide or a nitride, it grew no metal, but nothing else either. For 7 precursors, its temperatures of decomposition were a mean 219 K from the published ones (42% of the absolute temperature; +162 K with its sign), or 120 K (23%; +40 K) if their carbon can become graphite, against 85 K for guessing their median. Many of the published ones are only upper bounds, and one is disputed. On the old cases, which are no test of the changes, it grew the metal in 19 of the 24 that did (RPBE in 4, and rev-vdW-DF2 in 2 if every adsorbate crowds every other), and wrongly in 3 of the 11 that didn't. It was off by 78 K (16%; +58 K) in 18 lowest reported temperatures of growth, against 47 K for guessing, and by 267 K (50%; +255 K) in 8 of decomposition, or 126 K (24%; +37 K) with graphite, against 86 K. Temperatures outside 50 to 650 °C count as those ends, and without graphite 9 of the 15 precursors didn't decompose below 650 °C. Most of the processes that grew the metal burn the ligands of Ru, Rh or Ir, and none confirms the model's growth from a chloride, or of a silicide or an aluminide. The model also missed our pass mark on published processes for Co, Cu, Ni, Pt, W and four nitrides, with no silicide or aluminide among them. They were listed beforehand, but the model was then changed after runs on closely related cycles, and a few weren't calculated. In rev-vdW-DF2 it grew the metal in 13 of 15 that did (7 if every adsorbate crowds every other, and 4 in RPBE), though two of those were only a Cu precursor's own decomposition. The count stayed at 13 until more of nitrogen's steps were added, which made it 14, but that came after these results had been seen, so the gain is no test. It grew the metal in just 2 of 12 more that had been set aside as poorer tests. It grew a conducting nitride in 2 of 10 that did, and only from 450 °C. Of 28 that gave an oxide, another nitride or nothing, it wrongly grew the conductor in 11 (4 with that crowding), and nothing in 14. With O₂ or O₃ as the only co-reactant, all 12 processes of Co, Cu, Ni and W really gave oxides, but it gave the metal in 7. It was off by a mean 122 K (23% of the absolute temperature; +89 K with its sign) in 11 lowest reported temperatures of growth, most of all on the nitrides, against 79 K for guessing their median. In 11 temperatures of decomposition, many only bounds and none on Cu or Ni, it was off by 264 K (51%; +264 K), or 135 K (26%; +84 K) with graphite, against 66 K. Those figures count as 650 °C the 2 that didn't grow below that, and the 7 that didn't decompose (1 with graphite)."], "members": [{"member": "Ru(C2H5)Cp(CO)2", "note": "No temperature can be given in rev-vdW-DF2, r²SCAN+rVV10, optB88-vdW and RPBE. The precursor's carbon has no sink in the model's main runs, so any that stays shuts the face, and limits the growth by assumption. A lack of deposition by the precursor alone, or a window's upper end, is therefore no sign that it's stable. In the other limit, if its carbon can also become graphite with no barrier, which may be too easy, the precursor alone first goes on depositing at 375 °C in rev-vdW-DF2. Only bare C atoms and chains become graphite, so any other fragments can jam the face, and delay that by over 100 K."}, {"member": "Ru(C6H6)(chd)", "note": "No temperature can be given in RPBE. Perhaps lower in rev-vdW-DF2, r²SCAN+rVV10 and optB88-vdW. The precursor's carbon has no sink in the model's main runs, so any that stays shuts the face, and limits the growth by assumption. A lack of deposition by the precursor alone, or a window's upper end, is therefore no sign that it's stable. In the other limit, if its carbon can also become graphite with no barrier, which may be too easy, the precursor alone first goes on depositing at 50 °C in rev-vdW-DF2. Only bare C atoms and chains become graphite, so any other fragments can jam the face, and delay that by over 100 K."}, {"member": "Ru(C6H6)(tmm)", "note": "No temperature can be given in rev-vdW-DF2, r²SCAN+rVV10, optB88-vdW and RPBE. The precursor's carbon has no sink in the model's main runs, so any that stays shuts the face, and limits the growth by assumption. A lack of deposition by the precursor alone, or a window's upper end, is therefore no sign that it's stable. In the other limit, if its carbon can also become graphite with no barrier, which may be too easy, the precursor alone first goes on depositing at 275 °C in rev-vdW-DF2. Only bare C atoms and chains become graphite, so any other fragments can jam the face, and delay that by over 100 K."}, {"member": "Ru(CH2CHCH2)2(cod)", "note": "No temperature can be given in rev-vdW-DF2, r²SCAN+rVV10, optB88-vdW and RPBE. The precursor's carbon has no sink in the model's main runs, so any that stays shuts the face, and limits the growth by assumption. A lack of deposition by the precursor alone, or a window's upper end, is therefore no sign that it's stable. In the other limit, if its carbon can also become graphite with no barrier, which may be too easy, the precursor alone first goes on depositing at 350 °C in rev-vdW-DF2. Only bare C atoms and chains become graphite, so any other fragments can jam the face, and delay that by over 100 K."}, {"member": "Ru(CH2CHCHCH2)(CO)3", "note": "No temperature can be given in r²SCAN+rVV10 and RPBE. With shared crowding, 873 K. As the precursor lands, a ligand already lets go of much of its hold on the metal, so its binding includes that, and its first barriers aren't those of the whole molecule. Whether a search finds such a form is partly chance, and can make similar precursors' binding differ by over 2 eV. The precursor's carbon has no sink in the model's main runs, so any that stays shuts the face, and limits the growth by assumption. A lack of deposition by the precursor alone, or a window's upper end, is therefore no sign that it's stable. In the other limit, if its carbon can also become graphite with no barrier, which may be too easy, the precursor alone first goes on depositing at 250 °C in rev-vdW-DF2. Only bare C atoms and chains become graphite, so any other fragments can jam the face, and delay that by over 100 K.", "rev-vdW-DF2": 898.0}, {"member": "Ru(CH2CHCHCH2)(PhEt)", "note": "No temperature can be given in rev-vdW-DF2, r²SCAN+rVV10, optB88-vdW and RPBE. As the precursor lands, a ligand already lets go of much of its hold on the metal, so its binding includes that, and its first barriers aren't those of the whole molecule. Whether a search finds such a form is partly chance, and can make similar precursors' binding differ by over 2 eV. The precursor's carbon has no sink in the model's main runs, so any that stays shuts the face, and limits the growth by assumption. A lack of deposition by the precursor alone, or a window's upper end, is therefore no sign that it's stable. In the other limit, if its carbon can also become graphite with no barrier, which may be too easy, the precursor alone first goes on depositing at 200 °C in rev-vdW-DF2. Only bare C atoms and chains become graphite, so any other fragments can jam the face, and delay that by over 100 K."}, {"member": "Ru(CH3)Cp(CO)2", "note": "No temperature can be given in rev-vdW-DF2, r²SCAN+rVV10, optB88-vdW and RPBE. The precursor's carbon has no sink in the model's main runs, so any that stays shuts the face, and limits the growth by assumption. A lack of deposition by the precursor alone, or a window's upper end, is therefore no sign that it's stable. In the other limit, if its carbon can also become graphite with no barrier, which may be too easy, the precursor alone first goes on depositing at 400 °C in rev-vdW-DF2. Only bare C atoms and chains become graphite, so any other fragments can jam the face, and delay that by over 100 K."}, {"member": "Ru(CO)5", "note": "Perhaps lower in optB88-vdW and RPBE. The precursor's carbon has no sink in the model's main runs, so any that stays shuts the face, and limits the growth by assumption. A lack of deposition by the precursor alone, or a window's upper end, is therefore no sign that it's stable. In the other limit, if its carbon can also become graphite with no barrier, which may be too easy, the precursor alone first goes on depositing at 75 °C in rev-vdW-DF2. Only bare C atoms and chains become graphite, so any other fragments can jam the face, and delay that by over 100 K.", "rev-vdW-DF2": 348.0, "r²SCAN+rVV10": 398.0}, {"member": "Ru(EtCp)(dmpd)", "note": "No temperature can be given in rev-vdW-DF2, r²SCAN+rVV10, optB88-vdW and RPBE. The precursor's carbon has no sink in the model's main runs, so any that stays shuts the face, and limits the growth by assumption. A lack of deposition by the precursor alone, or a window's upper end, is therefore no sign that it's stable. In the other limit, if its carbon can also become graphite with no barrier, which may be too easy, the precursor alone first goes on depositing at 250 °C in rev-vdW-DF2. Only bare C atoms and chains become graphite, so any other fragments can jam the face, and delay that by over 100 K."}, {"member": "Ru(EtCp)2", "note": "No temperature can be given in rev-vdW-DF2, r²SCAN+rVV10, optB88-vdW and RPBE. The precursor's carbon has no sink in the model's main runs, so any that stays shuts the face, and limits the growth by assumption. A lack of deposition by the precursor alone, or a window's upper end, is therefore no sign that it's stable. In the other limit, if its carbon can also become graphite with no barrier, which may be too easy, the precursor alone first goes on depositing at 250 °C in rev-vdW-DF2. Only bare C atoms and chains become graphite, so any other fragments can jam the face, and delay that by over 100 K."}, {"member": "Ru(Me-amd)2(CO)2", "note": "No temperature can be given in rev-vdW-DF2, r²SCAN+rVV10, optB88-vdW and RPBE. As the precursor lands, a ligand already lets go of much of its hold on the metal, so its binding includes that, and its first barriers aren't those of the whole molecule. Whether a search finds such a form is partly chance, and can make similar precursors' binding differ by over 2 eV. The precursor's carbon has no sink in the model's main runs, so any that stays shuts the face, and limits the growth by assumption. A lack of deposition by the precursor alone, or a window's upper end, is therefore no sign that it's stable. In the other limit, if its carbon can also become graphite with no barrier, which may be too easy, the precursor alone first goes on depositing at 175 °C in rev-vdW-DF2. Only bare C atoms and chains become graphite, so any other fragments can jam the face, and delay that by over 100 K."}, {"member": "Ru(MeCp)2", "note": "No temperature can be given in rev-vdW-DF2, r²SCAN+rVV10, optB88-vdW and RPBE. The precursor's carbon has no sink in the model's main runs, so any that stays shuts the face, and limits the growth by assumption. A lack of deposition by the precursor alone, or a window's upper end, is therefore no sign that it's stable. In the other limit, if its carbon can also become graphite with no barrier, which may be too easy, the precursor alone first goes on depositing at 375 °C in rev-vdW-DF2. Only bare C atoms and chains become graphite, so any other fragments can jam the face, and delay that by over 100 K."}, {"member": "Ru(PF3)5", "note": "None up to 923 K in rev-vdW-DF2 and RPBE.", "optB88-vdW": 648.0}, {"member": "Ru(PhEt)(chd)", "note": "No temperature can be given in rev-vdW-DF2, r²SCAN+rVV10 and RPBE. The precursor's carbon has no sink in the model's main runs, so any that stays shuts the face, and limits the growth by assumption. A lack of deposition by the precursor alone, or a window's upper end, is therefore no sign that it's stable. In the other limit, if its carbon can also become graphite with no barrier, which may be too easy, the precursor alone first goes on depositing at 225 °C in rev-vdW-DF2. Only bare C atoms and chains become graphite, so any other fragments can jam the face, and delay that by over 100 K.", "optB88-vdW": 773.0}, {"member": "Ru(acac)2(CO)2", "note": "No temperature can be given in rev-vdW-DF2, r²SCAN+rVV10, optB88-vdW and RPBE. The precursor's carbon has no sink in the model's main runs, so any that stays shuts the face, and limits the growth by assumption. A lack of deposition by the precursor alone, or a window's upper end, is therefore no sign that it's stable. In the other limit, if its carbon can also become graphite with no barrier, which may be too easy, the precursor alone first goes on depositing at 175 °C in rev-vdW-DF2. Only bare C atoms and chains become graphite, so any other fragments can jam the face, and delay that by over 100 K."}, {"member": "Ru(acac)3", "note": "No temperature can be given in rev-vdW-DF2, r²SCAN+rVV10, optB88-vdW and RPBE. The precursor's carbon has no sink in the model's main runs, so any that stays shuts the face, and limits the growth by assumption. A lack of deposition by the precursor alone, or a window's upper end, is therefore no sign that it's stable. In the other limit, if its carbon can also become graphite with no barrier, which may be too easy, the precursor alone first goes on depositing at 175 °C in rev-vdW-DF2. Only bare C atoms and chains become graphite, so any other fragments can jam the face, and delay that by over 100 K."}, {"member": "Ru(chd)(CO)3", "note": "The precursor's carbon has no sink in the model's main runs, so any that stays shuts the face, and limits the growth by assumption. A lack of deposition by the precursor alone, or a window's upper end, is therefore no sign that it's stable. In the other limit, if its carbon can also become graphite with no barrier, which may be too easy, the precursor alone first goes on depositing at 100 °C in rev-vdW-DF2. Only bare C atoms and chains become graphite, so any other fragments can jam the face, and delay that by over 100 K.", "optB88-vdW": 348.0}, {"member": "Ru(cod)(CO)3", "note": "No temperature can be given in rev-vdW-DF2, r²SCAN+rVV10 and RPBE. The precursor's carbon has no sink in the model's main runs, so any that stays shuts the face, and limits the growth by assumption. A lack of deposition by the precursor alone, or a window's upper end, is therefore no sign that it's stable. In the other limit, if its carbon can also become graphite with no barrier, which may be too easy, the precursor alone first goes on depositing at 325 °C in rev-vdW-DF2. Only bare C atoms and chains become graphite, so any other fragments can jam the face, and delay that by over 100 K.", "optB88-vdW": 923.0}, {"member": "Ru(cymene)(chd)", "note": "No temperature can be given in rev-vdW-DF2, r²SCAN+rVV10, optB88-vdW and RPBE. The precursor's carbon has no sink in the model's main runs, so any that stays shuts the face, and limits the growth by assumption. A lack of deposition by the precursor alone, or a window's upper end, is therefore no sign that it's stable. In the other limit, if its carbon can also become graphite with no barrier, which may be too easy, the precursor alone first goes on depositing at 250 °C in rev-vdW-DF2. Only bare C atoms and chains become graphite, so any other fragments can jam the face, and delay that by over 100 K."}, {"member": "Ru(cymene)(tmm)", "note": "No temperature can be given in rev-vdW-DF2, r²SCAN+rVV10, optB88-vdW and RPBE. The precursor's carbon has no sink in the model's main runs, so any that stays shuts the face, and limits the growth by assumption. A lack of deposition by the precursor alone, or a window's upper end, is therefore no sign that it's stable. In the other limit, if its carbon can also become graphite with no barrier, which may be too easy, the precursor alone first goes on depositing at 250 °C in rev-vdW-DF2. Only bare C atoms and chains become graphite, so any other fragments can jam the face, and delay that by over 100 K."}, {"member": "Ru(dmbd)(CO)3", "note": "No temperature can be given in RPBE. With shared crowding, 673 K. The precursor's carbon has no sink in the model's main runs, so any that stays shuts the face, and limits the growth by assumption. A lack of deposition by the precursor alone, or a window's upper end, is therefore no sign that it's stable. In the other limit, if its carbon can also become graphite with no barrier, which may be too easy, the precursor alone first goes on depositing at 275 °C in rev-vdW-DF2. Only bare C atoms and chains become graphite, so any other fragments can jam the face, and delay that by over 100 K.", "rev-vdW-DF2": 698.0, "optB88-vdW": 673.0}, {"member": "Ru(dmpd)2", "note": "No temperature can be given in rev-vdW-DF2, r²SCAN+rVV10, optB88-vdW and RPBE. The precursor's carbon has no sink in the model's main runs, so any that stays shuts the face, and limits the growth by assumption. A lack of deposition by the precursor alone, or a window's upper end, is therefore no sign that it's stable. In the other limit, if its carbon can also become graphite with no barrier, which may be too easy, the precursor alone first goes on depositing at 200 °C in rev-vdW-DF2. Only bare C atoms and chains become graphite, so any other fragments can jam the face, and delay that by over 100 K."}, {"member": "Ru(hfac)2(CO)2", "note": "No temperature can be given in rev-vdW-DF2, r²SCAN+rVV10, optB88-vdW and RPBE. The precursor's carbon has no sink in the model's main runs, so any that stays shuts the face, and limits the growth by assumption. A lack of deposition by the precursor alone, or a window's upper end, is therefore no sign that it's stable. In the other limit, if its carbon can also become graphite with no barrier, which may be too easy, the precursor alone still stops up to 650 °C in rev-vdW-DF2. Other residues, or fragments that don't reach bare C, can still shut the face, so that is no sign of stability either."}, {"member": "Ru(tmm)(CO)3", "note": "No temperature can be given in RPBE. With shared crowding, 598 K. The precursor's carbon has no sink in the model's main runs, so any that stays shuts the face, and limits the growth by assumption. A lack of deposition by the precursor alone, or a window's upper end, is therefore no sign that it's stable. In the other limit, if its carbon can also become graphite with no barrier, which may be too easy, the precursor alone first goes on depositing at 300 °C in rev-vdW-DF2. Only bare C atoms and chains become graphite, so any other fragments can jam the face, and delay that by over 100 K.", "rev-vdW-DF2": 623.0, "r²SCAN+rVV10": 648.0, "optB88-vdW": 598.0}, {"member": "Ru3(CO)12", "note": "Perhaps lower in RPBE. The precursor's carbon has no sink in the model's main runs, so any that stays shuts the face, and limits the growth by assumption. A lack of deposition by the precursor alone, or a window's upper end, is therefore no sign that it's stable. In the other limit, if its carbon can also become graphite with no barrier, which may be too easy, the precursor alone first goes on depositing at 100 °C in rev-vdW-DF2. Only bare C atoms and chains become graphite, so any other fragments can jam the face, and delay that by over 100 K.", "r²SCAN+rVV10": 398.0, "optB88-vdW": 348.0}, {"member": "RuCl4", "note": "RuCl3 (which is assumed to be as volatile as RuI3) leaves as fast as its vapour pressure in the model allows at 400 to 575 °C in rev-vdW-DF2; 350 to 600 °C in r²SCAN+rVV10; 425 to 625 °C in optB88-vdW. That rate is an upper bound, and the pressure can be several powers of ten off, so any etching, onset or end of growth there is unsure. Each functional takes free RuCl4 at its own lowest spin, with 0 unpaired electrons in rev-vdW-DF2, but 4 in r²SCAN+rVV10. On the face they all began from rev-vdW-DF2's spin, so one that favours another may bind it too weakly, by up to several tenths of an eV.", "rev-vdW-DF2": 498.0, "r²SCAN+rVV10": 573.0, "optB88-vdW": 498.0, "RPBE": 698.0}, {"member": "RuCp2", "note": "No temperature can be given in rev-vdW-DF2, r²SCAN+rVV10, optB88-vdW and RPBE. The precursor's carbon has no sink in the model's main runs, so any that stays shuts the face, and limits the growth by assumption. A lack of deposition by the precursor alone, or a window's upper end, is therefore no sign that it's stable. In the other limit, if its carbon can also become graphite with no barrier, which may be too easy, the precursor alone first goes on depositing at 375 °C in rev-vdW-DF2. Only bare C atoms and chains become graphite, so any other fragments can jam the face, and delay that by over 100 K."}, {"member": "RuF5", "note": "None up to 923 K in rev-vdW-DF2, r²SCAN+rVV10, optB88-vdW and RPBE. RuF4 (which is assumed to be as volatile as RhF4) leaves as fast as its vapour pressure in the model allows at 150 °C in optB88-vdW. That rate is an upper bound, and the pressure can be several powers of ten off, so any etching, onset or end of growth there is unsure."}, {"member": "RuH2(PF3)4", "note": "None up to 923 K in RPBE. Perhaps lower in rev-vdW-DF2, r²SCAN+rVV10 and optB88-vdW."}, {"member": "RuO4", "note": "None up to 923 K in rev-vdW-DF2 and RPBE. RuO3 leaves as fast as its vapour pressure in the model allows at 425 to 650 °C in rev-vdW-DF2; 625 to 650 °C in r²SCAN+rVV10; 450 to 650 °C in optB88-vdW. That rate is an upper bound, and the pressure can be several powers of ten off, so any etching, onset or end of growth there is unsure.", "r²SCAN+rVV10": 823.0, "optB88-vdW": 898.0}, {"member": "RuOF4", "note": "None up to 923 K in rev-vdW-DF2, r²SCAN+rVV10, optB88-vdW and RPBE. RuF4 (which is assumed to be as volatile as RhF4) leaves as fast as its vapour pressure in the model allows at 100 °C in rev-vdW-DF2; 175 °C in r²SCAN+rVV10. That rate is an upper bound, and the pressure can be several powers of ten off, so any etching, onset or end of growth there is unsure."}, {"member": "[RuCl2(CO)3]2", "note": "Its outcome depends on steps whose tops weren't found. The precursor's carbon has no sink in the model's main runs, so any that stays shuts the face, and limits the growth by assumption. A lack of deposition by the precursor alone, or a window's upper end, is therefore no sign that it's stable. In the other limit, if its carbon can also become graphite with no barrier, which may be too easy, the precursor alone first goes on depositing at 300 °C in rev-vdW-DF2. Only bare C atoms and chains become graphite, so any other fragments can jam the face, and delay that by over 100 K. RuCl3 (which is assumed to be as volatile as RuI3) leaves as fast as its vapour pressure in the model allows at 425 to 475 °C in rev-vdW-DF2; 375 to 550 °C in r²SCAN+rVV10; 425 to 525 °C in optB88-vdW. That rate is an upper bound, and the pressure can be several powers of ten off, so any etching, onset or end of growth there is unsure.", "rev-vdW-DF2": 573.0, "r²SCAN+rVV10": 623.0, "optB88-vdW": 598.0, "RPBE": 623.0}]}, {"quantity": "the lowest temperature at which one dose of the precursor by itself leaves a C atom a nm² in broken ligands, in K", "methods_and_checks": ["Our own mean-field simulations of thermal ALD on one face of the film, every 25 °C from 50 to 650 °C, with rate constants from plane-wave DFT: rev-vdW-DF2's structures and vibrations, and each functional's single points. Doses are 10 Pa of the precursor for 2 s and 100 Pa of each co-reactant for 10 s. optB88-vdW is close kin to rev-vdW-DF2, and RPBE has no dispersion, which can give a molecule a false barrier to landing. The model has only the film's own surface and buries free carbon only where a quantity says so, so it can miss the decomposition that ends a real window. It assumes that by-products never return, so that an uphill cycle can run, that a dose of Si or B limits itself, and that just one layer of a compound film can react in a cycle, and mixes freely. It also assumes that H and a co-reactant's own species don't crowd the precursor's, though in DFT's layers they do. Many windows rest on that, so a note gives rev-vdW-DF2's value with shared crowding where it differs. Each cycle has its own list of steps, whose choice can change a carbon-bearing precursor's growth hundreds of times, and decide whether there is any. A full layer can jam, since a step's products need their whole size in it, which can give a false lack of growth. Growth can be very sensitive to those sizes: making one residue 7% smaller cut one cycle's a hundredfold, and giving fragments that differ only in H their own sizes, in place of one, moved some onsets by over 200 K, in several functionals alike. Growth counts as the film's where it's near its composition, the precursor doesn't go on depositing with its residues, and no one foreign solid stays favoured, with over one atom a nm² of its foreign elements on the face, through all the doses (in unlimited growth, the precursor's) of the last cycle, or of most of the last ones where they swing. One usually is after some dose, so a real film may be impure. Growth doesn't count as self-limited where a longer dose of the precursor, or of a co-reactant with Al or Zn, was found to raise the deposit steeply, to several layers. All four functionals put every checked deposition from a halide, a carbonyl or RuO4 too far uphill, by about half of its enthalpy's mean size, so a lack of growth, or etching, may be false even where they agree. This model missed our pass mark against published processes (70% of each outcome right, and temperatures within 50 K, better than guessing their median and 75% in order). So did an earlier version, whose cases guided its changes. It ran at its own doses, on flat faces, and is fitted to no case, but wasn't built blind to any. Growth counted, self-limited or not, at any temperature that the paper tried, unless one foreign solid stayed favoured. The figures are rev-vdW-DF2's. Its new cases are too few for a pass. Of 6 processes that grew the metal, it grew it in 3, but all of those are just old cases with one more dose. In 6 that grew an oxide or a nitride, it grew no metal, but nothing else either. For 7 precursors, its temperatures of decomposition were a mean 219 K from the published ones (42% of the absolute temperature; +162 K with its sign), or 120 K (23%; +40 K) if their carbon can become graphite, against 85 K for guessing their median. Many of the published ones are only upper bounds, and one is disputed. On the old cases, which are no test of the changes, it grew the metal in 19 of the 24 that did (RPBE in 4, and rev-vdW-DF2 in 2 if every adsorbate crowds every other), and wrongly in 3 of the 11 that didn't. It was off by 78 K (16%; +58 K) in 18 lowest reported temperatures of growth, against 47 K for guessing, and by 267 K (50%; +255 K) in 8 of decomposition, or 126 K (24%; +37 K) with graphite, against 86 K. Temperatures outside 50 to 650 °C count as those ends, and without graphite 9 of the 15 precursors didn't decompose below 650 °C. Most of the processes that grew the metal burn the ligands of Ru, Rh or Ir, and none confirms the model's growth from a chloride, or of a silicide or an aluminide. The model also missed our pass mark on published processes for Co, Cu, Ni, Pt, W and four nitrides, with no silicide or aluminide among them. They were listed beforehand, but the model was then changed after runs on closely related cycles, and a few weren't calculated. In rev-vdW-DF2 it grew the metal in 13 of 15 that did (7 if every adsorbate crowds every other, and 4 in RPBE), though two of those were only a Cu precursor's own decomposition. The count stayed at 13 until more of nitrogen's steps were added, which made it 14, but that came after these results had been seen, so the gain is no test. It grew the metal in just 2 of 12 more that had been set aside as poorer tests. It grew a conducting nitride in 2 of 10 that did, and only from 450 °C. Of 28 that gave an oxide, another nitride or nothing, it wrongly grew the conductor in 11 (4 with that crowding), and nothing in 14. With O₂ or O₃ as the only co-reactant, all 12 processes of Co, Cu, Ni and W really gave oxides, but it gave the metal in 7. It was off by a mean 122 K (23% of the absolute temperature; +89 K with its sign) in 11 lowest reported temperatures of growth, most of all on the nitrides, against 79 K for guessing their median. In 11 temperatures of decomposition, many only bounds and none on Cu or Ni, it was off by 264 K (51%; +264 K), or 135 K (26%; +84 K) with graphite, against 66 K. Those figures count as 650 °C the 2 that didn't grow below that, and the 7 that didn't decompose (1 with graphite)."], "members": [{"member": "Ru(C2H5)Cp(CO)2", "note": "Perhaps lower in rev-vdW-DF2, r²SCAN+rVV10, optB88-vdW and RPBE. The precursor's carbon has no sink in the model's main runs, so any that stays shuts the face, and limits the growth by assumption. A lack of deposition by the precursor alone, or a window's upper end, is therefore no sign that it's stable. In the other limit, if its carbon can also become graphite with no barrier, which may be too easy, the precursor alone first goes on depositing at 375 °C in rev-vdW-DF2. Only bare C atoms and chains become graphite, so any other fragments can jam the face, and delay that by over 100 K."}, {"member": "Ru(C6H6)(chd)", "note": "None up to 923 K in RPBE. Perhaps lower in rev-vdW-DF2, r²SCAN+rVV10 and optB88-vdW. The precursor's carbon has no sink in the model's main runs, so any that stays shuts the face, and limits the growth by assumption. A lack of deposition by the precursor alone, or a window's upper end, is therefore no sign that it's stable. In the other limit, if its carbon can also become graphite with no barrier, which may be too easy, the precursor alone first goes on depositing at 50 °C in rev-vdW-DF2. Only bare C atoms and chains become graphite, so any other fragments can jam the face, and delay that by over 100 K."}, {"member": "Ru(C6H6)(tmm)", "note": "None up to 923 K in RPBE. Perhaps lower in rev-vdW-DF2, r²SCAN+rVV10 and optB88-vdW. The precursor's carbon has no sink in the model's main runs, so any that stays shuts the face, and limits the growth by assumption. A lack of deposition by the precursor alone, or a window's upper end, is therefore no sign that it's stable. In the other limit, if its carbon can also become graphite with no barrier, which may be too easy, the precursor alone first goes on depositing at 275 °C in rev-vdW-DF2. Only bare C atoms and chains become graphite, so any other fragments can jam the face, and delay that by over 100 K."}, {"member": "Ru(CH2CHCH2)2(cod)", "note": "None up to 923 K in RPBE. Perhaps lower in rev-vdW-DF2, r²SCAN+rVV10 and optB88-vdW. The precursor's carbon has no sink in the model's main runs, so any that stays shuts the face, and limits the growth by assumption. A lack of deposition by the precursor alone, or a window's upper end, is therefore no sign that it's stable. In the other limit, if its carbon can also become graphite with no barrier, which may be too easy, the precursor alone first goes on depositing at 350 °C in rev-vdW-DF2. Only bare C atoms and chains become graphite, so any other fragments can jam the face, and delay that by over 100 K."}, {"member": "Ru(CH2CHCHCH2)(CO)3", "note": "Perhaps lower in rev-vdW-DF2, r²SCAN+rVV10, optB88-vdW and RPBE. As the precursor lands, a ligand already lets go of much of its hold on the metal, so its binding includes that, and its first barriers aren't those of the whole molecule. Whether a search finds such a form is partly chance, and can make similar precursors' binding differ by over 2 eV. The precursor's carbon has no sink in the model's main runs, so any that stays shuts the face, and limits the growth by assumption. A lack of deposition by the precursor alone, or a window's upper end, is therefore no sign that it's stable. In the other limit, if its carbon can also become graphite with no barrier, which may be too easy, the precursor alone first goes on depositing at 250 °C in rev-vdW-DF2. Only bare C atoms and chains become graphite, so any other fragments can jam the face, and delay that by over 100 K."}, {"member": "Ru(CH2CHCHCH2)(PhEt)", "note": "Perhaps lower in rev-vdW-DF2, r²SCAN+rVV10, optB88-vdW and RPBE. As the precursor lands, a ligand already lets go of much of its hold on the metal, so its binding includes that, and its first barriers aren't those of the whole molecule. Whether a search finds such a form is partly chance, and can make similar precursors' binding differ by over 2 eV. The precursor's carbon has no sink in the model's main runs, so any that stays shuts the face, and limits the growth by assumption. A lack of deposition by the precursor alone, or a window's upper end, is therefore no sign that it's stable. In the other limit, if its carbon can also become graphite with no barrier, which may be too easy, the precursor alone first goes on depositing at 200 °C in rev-vdW-DF2. Only bare C atoms and chains become graphite, so any other fragments can jam the face, and delay that by over 100 K."}, {"member": "Ru(CH3)Cp(CO)2", "note": "Perhaps lower in rev-vdW-DF2, r²SCAN+rVV10, optB88-vdW and RPBE. The precursor's carbon has no sink in the model's main runs, so any that stays shuts the face, and limits the growth by assumption. A lack of deposition by the precursor alone, or a window's upper end, is therefore no sign that it's stable. In the other limit, if its carbon can also become graphite with no barrier, which may be too easy, the precursor alone first goes on depositing at 400 °C in rev-vdW-DF2. Only bare C atoms and chains become graphite, so any other fragments can jam the face, and delay that by over 100 K."}, {"member": "Ru(CO)5", "note": "None up to 923 K in RPBE. The precursor's carbon has no sink in the model's main runs, so any that stays shuts the face, and limits the growth by assumption. A lack of deposition by the precursor alone, or a window's upper end, is therefore no sign that it's stable. In the other limit, if its carbon can also become graphite with no barrier, which may be too easy, the precursor alone first goes on depositing at 75 °C in rev-vdW-DF2. Only bare C atoms and chains become graphite, so any other fragments can jam the face, and delay that by over 100 K.", "r²SCAN+rVV10": 898.0}, {"member": "Ru(EtCp)(dmpd)", "note": "None up to 923 K in RPBE. Perhaps lower in rev-vdW-DF2, r²SCAN+rVV10 and optB88-vdW. The precursor's carbon has no sink in the model's main runs, so any that stays shuts the face, and limits the growth by assumption. A lack of deposition by the precursor alone, or a window's upper end, is therefore no sign that it's stable. In the other limit, if its carbon can also become graphite with no barrier, which may be too easy, the precursor alone first goes on depositing at 250 °C in rev-vdW-DF2. Only bare C atoms and chains become graphite, so any other fragments can jam the face, and delay that by over 100 K."}, {"member": "Ru(EtCp)2", "note": "None up to 923 K in RPBE. Perhaps lower in rev-vdW-DF2, r²SCAN+rVV10 and optB88-vdW. The precursor's carbon has no sink in the model's main runs, so any that stays shuts the face, and limits the growth by assumption. A lack of deposition by the precursor alone, or a window's upper end, is therefore no sign that it's stable. In the other limit, if its carbon can also become graphite with no barrier, which may be too easy, the precursor alone first goes on depositing at 250 °C in rev-vdW-DF2. Only bare C atoms and chains become graphite, so any other fragments can jam the face, and delay that by over 100 K."}, {"member": "Ru(Me-amd)2(CO)2", "note": "Perhaps lower in rev-vdW-DF2, r²SCAN+rVV10, optB88-vdW and RPBE. As the precursor lands, a ligand already lets go of much of its hold on the metal, so its binding includes that, and its first barriers aren't those of the whole molecule. Whether a search finds such a form is partly chance, and can make similar precursors' binding differ by over 2 eV. The precursor's carbon has no sink in the model's main runs, so any that stays shuts the face, and limits the growth by assumption. A lack of deposition by the precursor alone, or a window's upper end, is therefore no sign that it's stable. In the other limit, if its carbon can also become graphite with no barrier, which may be too easy, the precursor alone first goes on depositing at 175 °C in rev-vdW-DF2. Only bare C atoms and chains become graphite, so any other fragments can jam the face, and delay that by over 100 K."}, {"member": "Ru(MeCp)2", "note": "None up to 923 K in RPBE. Perhaps lower in rev-vdW-DF2, r²SCAN+rVV10 and optB88-vdW. The precursor's carbon has no sink in the model's main runs, so any that stays shuts the face, and limits the growth by assumption. A lack of deposition by the precursor alone, or a window's upper end, is therefore no sign that it's stable. In the other limit, if its carbon can also become graphite with no barrier, which may be too easy, the precursor alone first goes on depositing at 375 °C in rev-vdW-DF2. Only bare C atoms and chains become graphite, so any other fragments can jam the face, and delay that by over 100 K."}, {"member": "Ru(PhEt)(chd)", "note": "None up to 923 K in RPBE. Perhaps lower in rev-vdW-DF2, r²SCAN+rVV10 and optB88-vdW. The precursor's carbon has no sink in the model's main runs, so any that stays shuts the face, and limits the growth by assumption. A lack of deposition by the precursor alone, or a window's upper end, is therefore no sign that it's stable. In the other limit, if its carbon can also become graphite with no barrier, which may be too easy, the precursor alone first goes on depositing at 225 °C in rev-vdW-DF2. Only bare C atoms and chains become graphite, so any other fragments can jam the face, and delay that by over 100 K."}, {"member": "Ru(acac)2(CO)2", "note": "None up to 923 K in RPBE. Perhaps lower in rev-vdW-DF2, r²SCAN+rVV10 and optB88-vdW. The precursor's carbon has no sink in the model's main runs, so any that stays shuts the face, and limits the growth by assumption. A lack of deposition by the precursor alone, or a window's upper end, is therefore no sign that it's stable. In the other limit, if its carbon can also become graphite with no barrier, which may be too easy, the precursor alone first goes on depositing at 175 °C in rev-vdW-DF2. Only bare C atoms and chains become graphite, so any other fragments can jam the face, and delay that by over 100 K."}, {"member": "Ru(acac)3", "note": "None up to 923 K in RPBE. Perhaps lower in rev-vdW-DF2, r²SCAN+rVV10 and optB88-vdW. The precursor's carbon has no sink in the model's main runs, so any that stays shuts the face, and limits the growth by assumption. A lack of deposition by the precursor alone, or a window's upper end, is therefore no sign that it's stable. In the other limit, if its carbon can also become graphite with no barrier, which may be too easy, the precursor alone first goes on depositing at 175 °C in rev-vdW-DF2. Only bare C atoms and chains become graphite, so any other fragments can jam the face, and delay that by over 100 K."}, {"member": "Ru(chd)(CO)3", "note": "With shared crowding, 623 K. The precursor's carbon has no sink in the model's main runs, so any that stays shuts the face, and limits the growth by assumption. A lack of deposition by the precursor alone, or a window's upper end, is therefore no sign that it's stable. In the other limit, if its carbon can also become graphite with no barrier, which may be too easy, the precursor alone first goes on depositing at 100 °C in rev-vdW-DF2. Only bare C atoms and chains become graphite, so any other fragments can jam the face, and delay that by over 100 K.", "rev-vdW-DF2": 598.0, "r²SCAN+rVV10": 623.0, "optB88-vdW": 573.0}, {"member": "Ru(cod)(CO)3", "note": "Perhaps lower in rev-vdW-DF2, r²SCAN+rVV10, optB88-vdW and RPBE. The precursor's carbon has no sink in the model's main runs, so any that stays shuts the face, and limits the growth by assumption. A lack of deposition by the precursor alone, or a window's upper end, is therefore no sign that it's stable. In the other limit, if its carbon can also become graphite with no barrier, which may be too easy, the precursor alone first goes on depositing at 325 °C in rev-vdW-DF2. Only bare C atoms and chains become graphite, so any other fragments can jam the face, and delay that by over 100 K."}, {"member": "Ru(cymene)(chd)", "note": "None up to 923 K in RPBE. Perhaps lower in rev-vdW-DF2, r²SCAN+rVV10 and optB88-vdW. The precursor's carbon has no sink in the model's main runs, so any that stays shuts the face, and limits the growth by assumption. A lack of deposition by the precursor alone, or a window's upper end, is therefore no sign that it's stable. In the other limit, if its carbon can also become graphite with no barrier, which may be too easy, the precursor alone first goes on depositing at 250 °C in rev-vdW-DF2. Only bare C atoms and chains become graphite, so any other fragments can jam the face, and delay that by over 100 K."}, {"member": "Ru(cymene)(tmm)", "note": "None up to 923 K in RPBE. Perhaps lower in rev-vdW-DF2, r²SCAN+rVV10 and optB88-vdW. The precursor's carbon has no sink in the model's main runs, so any that stays shuts the face, and limits the growth by assumption. A lack of deposition by the precursor alone, or a window's upper end, is therefore no sign that it's stable. In the other limit, if its carbon can also become graphite with no barrier, which may be too easy, the precursor alone first goes on depositing at 250 °C in rev-vdW-DF2. Only bare C atoms and chains become graphite, so any other fragments can jam the face, and delay that by over 100 K."}, {"member": "Ru(dmbd)(CO)3", "note": "Perhaps lower in rev-vdW-DF2, r²SCAN+rVV10, optB88-vdW and RPBE. The precursor's carbon has no sink in the model's main runs, so any that stays shuts the face, and limits the growth by assumption. A lack of deposition by the precursor alone, or a window's upper end, is therefore no sign that it's stable. In the other limit, if its carbon can also become graphite with no barrier, which may be too easy, the precursor alone first goes on depositing at 275 °C in rev-vdW-DF2. Only bare C atoms and chains become graphite, so any other fragments can jam the face, and delay that by over 100 K."}, {"member": "Ru(dmpd)2", "note": "None up to 923 K in RPBE. Perhaps lower in rev-vdW-DF2, r²SCAN+rVV10 and optB88-vdW. The precursor's carbon has no sink in the model's main runs, so any that stays shuts the face, and limits the growth by assumption. A lack of deposition by the precursor alone, or a window's upper end, is therefore no sign that it's stable. In the other limit, if its carbon can also become graphite with no barrier, which may be too easy, the precursor alone first goes on depositing at 200 °C in rev-vdW-DF2. Only bare C atoms and chains become graphite, so any other fragments can jam the face, and delay that by over 100 K."}, {"member": "Ru(hfac)2(CO)2", "note": "None up to 923 K in RPBE. Perhaps lower in optB88-vdW. The precursor's carbon has no sink in the model's main runs, so any that stays shuts the face, and limits the growth by assumption. A lack of deposition by the precursor alone, or a window's upper end, is therefore no sign that it's stable. In the other limit, if its carbon can also become graphite with no barrier, which may be too easy, the precursor alone still stops up to 650 °C in rev-vdW-DF2. Other residues, or fragments that don't reach bare C, can still shut the face, so that is no sign of stability either.", "rev-vdW-DF2": 348.0}, {"member": "Ru(tmm)(CO)3", "note": "Perhaps lower in rev-vdW-DF2, r²SCAN+rVV10, optB88-vdW and RPBE. The precursor's carbon has no sink in the model's main runs, so any that stays shuts the face, and limits the growth by assumption. A lack of deposition by the precursor alone, or a window's upper end, is therefore no sign that it's stable. In the other limit, if its carbon can also become graphite with no barrier, which may be too easy, the precursor alone first goes on depositing at 300 °C in rev-vdW-DF2. Only bare C atoms and chains become graphite, so any other fragments can jam the face, and delay that by over 100 K."}, {"member": "Ru3(CO)12", "note": "None up to 923 K in RPBE. The precursor's carbon has no sink in the model's main runs, so any that stays shuts the face, and limits the growth by assumption. A lack of deposition by the precursor alone, or a window's upper end, is therefore no sign that it's stable. In the other limit, if its carbon can also become graphite with no barrier, which may be too easy, the precursor alone first goes on depositing at 100 °C in rev-vdW-DF2. Only bare C atoms and chains become graphite, so any other fragments can jam the face, and delay that by over 100 K.", "r²SCAN+rVV10": 898.0}, {"member": "RuCp2", "note": "None up to 923 K in RPBE. Perhaps lower in rev-vdW-DF2, r²SCAN+rVV10 and optB88-vdW. The precursor's carbon has no sink in the model's main runs, so any that stays shuts the face, and limits the growth by assumption. A lack of deposition by the precursor alone, or a window's upper end, is therefore no sign that it's stable. In the other limit, if its carbon can also become graphite with no barrier, which may be too easy, the precursor alone first goes on depositing at 375 °C in rev-vdW-DF2. Only bare C atoms and chains become graphite, so any other fragments can jam the face, and delay that by over 100 K."}, {"member": "[RuCl2(CO)3]2", "note": "None up to 923 K in rev-vdW-DF2, r²SCAN+rVV10, optB88-vdW and RPBE. Its outcome depends on steps whose tops weren't found. The precursor's carbon has no sink in the model's main runs, so any that stays shuts the face, and limits the growth by assumption. A lack of deposition by the precursor alone, or a window's upper end, is therefore no sign that it's stable. In the other limit, if its carbon can also become graphite with no barrier, which may be too easy, the precursor alone first goes on depositing at 300 °C in rev-vdW-DF2. Only bare C atoms and chains become graphite, so any other fragments can jam the face, and delay that by over 100 K. RuCl3 (which is assumed to be as volatile as RuI3) leaves as fast as its vapour pressure in the model allows at 425 to 475 °C in rev-vdW-DF2; 375 to 550 °C in r²SCAN+rVV10; 425 to 525 °C in optB88-vdW. That rate is an upper bound, and the pressure can be several powers of ten off, so any etching, onset or end of growth there is unsure."}]}, {"quantity": "the lowest temperature at which the precursor by itself goes on depositing if its carbon can also become graphite with no barrier, in K", "methods_and_checks": ["Our own mean-field simulations of thermal ALD on one face of the film, every 25 °C from 50 to 650 °C, with rate constants from plane-wave DFT: rev-vdW-DF2's structures and vibrations, and each functional's single points. Doses are 10 Pa of the precursor for 2 s and 100 Pa of each co-reactant for 10 s. optB88-vdW is close kin to rev-vdW-DF2, and RPBE has no dispersion, which can give a molecule a false barrier to landing. The model has only the film's own surface and buries free carbon only where a quantity says so, so it can miss the decomposition that ends a real window. It assumes that by-products never return, so that an uphill cycle can run, that a dose of Si or B limits itself, and that just one layer of a compound film can react in a cycle, and mixes freely. It also assumes that H and a co-reactant's own species don't crowd the precursor's, though in DFT's layers they do. Many windows rest on that, so a note gives rev-vdW-DF2's value with shared crowding where it differs. Each cycle has its own list of steps, whose choice can change a carbon-bearing precursor's growth hundreds of times, and decide whether there is any. A full layer can jam, since a step's products need their whole size in it, which can give a false lack of growth. Growth can be very sensitive to those sizes: making one residue 7% smaller cut one cycle's a hundredfold, and giving fragments that differ only in H their own sizes, in place of one, moved some onsets by over 200 K, in several functionals alike. Growth counts as the film's where it's near its composition, the precursor doesn't go on depositing with its residues, and no one foreign solid stays favoured, with over one atom a nm² of its foreign elements on the face, through all the doses (in unlimited growth, the precursor's) of the last cycle, or of most of the last ones where they swing. One usually is after some dose, so a real film may be impure. Growth doesn't count as self-limited where a longer dose of the precursor, or of a co-reactant with Al or Zn, was found to raise the deposit steeply, to several layers. All four functionals put every checked deposition from a halide, a carbonyl or RuO4 too far uphill, by about half of its enthalpy's mean size, so a lack of growth, or etching, may be false even where they agree. This model missed our pass mark against published processes (70% of each outcome right, and temperatures within 50 K, better than guessing their median and 75% in order). So did an earlier version, whose cases guided its changes. It ran at its own doses, on flat faces, and is fitted to no case, but wasn't built blind to any. Growth counted, self-limited or not, at any temperature that the paper tried, unless one foreign solid stayed favoured. The figures are rev-vdW-DF2's. Its new cases are too few for a pass. Of 6 processes that grew the metal, it grew it in 3, but all of those are just old cases with one more dose. In 6 that grew an oxide or a nitride, it grew no metal, but nothing else either. For 7 precursors, its temperatures of decomposition were a mean 219 K from the published ones (42% of the absolute temperature; +162 K with its sign), or 120 K (23%; +40 K) if their carbon can become graphite, against 85 K for guessing their median. Many of the published ones are only upper bounds, and one is disputed. On the old cases, which are no test of the changes, it grew the metal in 19 of the 24 that did (RPBE in 4, and rev-vdW-DF2 in 2 if every adsorbate crowds every other), and wrongly in 3 of the 11 that didn't. It was off by 78 K (16%; +58 K) in 18 lowest reported temperatures of growth, against 47 K for guessing, and by 267 K (50%; +255 K) in 8 of decomposition, or 126 K (24%; +37 K) with graphite, against 86 K. Temperatures outside 50 to 650 °C count as those ends, and without graphite 9 of the 15 precursors didn't decompose below 650 °C. Most of the processes that grew the metal burn the ligands of Ru, Rh or Ir, and none confirms the model's growth from a chloride, or of a silicide or an aluminide. The model also missed our pass mark on published processes for Co, Cu, Ni, Pt, W and four nitrides, with no silicide or aluminide among them. They were listed beforehand, but the model was then changed after runs on closely related cycles, and a few weren't calculated. In rev-vdW-DF2 it grew the metal in 13 of 15 that did (7 if every adsorbate crowds every other, and 4 in RPBE), though two of those were only a Cu precursor's own decomposition. The count stayed at 13 until more of nitrogen's steps were added, which made it 14, but that came after these results had been seen, so the gain is no test. It grew the metal in just 2 of 12 more that had been set aside as poorer tests. It grew a conducting nitride in 2 of 10 that did, and only from 450 °C. Of 28 that gave an oxide, another nitride or nothing, it wrongly grew the conductor in 11 (4 with that crowding), and nothing in 14. With O₂ or O₃ as the only co-reactant, all 12 processes of Co, Cu, Ni and W really gave oxides, but it gave the metal in 7. It was off by a mean 122 K (23% of the absolute temperature; +89 K with its sign) in 11 lowest reported temperatures of growth, most of all on the nitrides, against 79 K for guessing their median. In 11 temperatures of decomposition, many only bounds and none on Cu or Ni, it was off by 264 K (51%; +264 K), or 135 K (26%; +84 K) with graphite, against 66 K. Those figures count as 650 °C the 2 that didn't grow below that, and the 7 that didn't decompose (1 with graphite)."], "members": [{"member": "Ru(C2H5)Cp(CO)2", "note": "With shared crowding, 623 K. The precursor's carbon has no sink in the model's main runs, so any that stays shuts the face, and limits the growth by assumption. A lack of deposition by the precursor alone, or a window's upper end, is therefore no sign that it's stable. In the other limit, if its carbon can also become graphite with no barrier, which may be too easy, the precursor alone first goes on depositing at 375 °C in rev-vdW-DF2. Only bare C atoms and chains become graphite, so any other fragments can jam the face, and delay that by over 100 K.", "rev-vdW-DF2": 648.0, "r²SCAN+rVV10": 673.0, "optB88-vdW": 623.0, "RPBE": 573.0}, {"member": "Ru(C6H6)(chd)", "note": "No temperature can be given in RPBE. Perhaps lower in rev-vdW-DF2, r²SCAN+rVV10 and optB88-vdW. The precursor's carbon has no sink in the model's main runs, so any that stays shuts the face, and limits the growth by assumption. A lack of deposition by the precursor alone, or a window's upper end, is therefore no sign that it's stable. In the other limit, if its carbon can also become graphite with no barrier, which may be too easy, the precursor alone first goes on depositing at 50 °C in rev-vdW-DF2. Only bare C atoms and chains become graphite, so any other fragments can jam the face, and delay that by over 100 K."}, {"member": "Ru(C6H6)(tmm)", "note": "No temperature can be given in RPBE. The precursor's carbon has no sink in the model's main runs, so any that stays shuts the face, and limits the growth by assumption. A lack of deposition by the precursor alone, or a window's upper end, is therefore no sign that it's stable. In the other limit, if its carbon can also become graphite with no barrier, which may be too easy, the precursor alone first goes on depositing at 275 °C in rev-vdW-DF2. Only bare C atoms and chains become graphite, so any other fragments can jam the face, and delay that by over 100 K.", "rev-vdW-DF2": 548.0, "r²SCAN+rVV10": 523.0, "optB88-vdW": 548.0}, {"member": "Ru(CH2CHCH2)2(cod)", "note": "No temperature can be given in RPBE. The precursor's carbon has no sink in the model's main runs, so any that stays shuts the face, and limits the growth by assumption. A lack of deposition by the precursor alone, or a window's upper end, is therefore no sign that it's stable. In the other limit, if its carbon can also become graphite with no barrier, which may be too easy, the precursor alone first goes on depositing at 350 °C in rev-vdW-DF2. Only bare C atoms and chains become graphite, so any other fragments can jam the face, and delay that by over 100 K.", "rev-vdW-DF2": 623.0, "r²SCAN+rVV10": 648.0, "optB88-vdW": 598.0}, {"member": "Ru(CH2CHCHCH2)(CO)3", "note": "As the precursor lands, a ligand already lets go of much of its hold on the metal, so its binding includes that, and its first barriers aren't those of the whole molecule. Whether a search finds such a form is partly chance, and can make similar precursors' binding differ by over 2 eV. The precursor's carbon has no sink in the model's main runs, so any that stays shuts the face, and limits the growth by assumption. A lack of deposition by the precursor alone, or a window's upper end, is therefore no sign that it's stable. In the other limit, if its carbon can also become graphite with no barrier, which may be too easy, the precursor alone first goes on depositing at 250 °C in rev-vdW-DF2. Only bare C atoms and chains become graphite, so any other fragments can jam the face, and delay that by over 100 K.", "rev-vdW-DF2": 523.0, "r²SCAN+rVV10": 523.0, "optB88-vdW": 523.0, "RPBE": 448.0}, {"member": "Ru(CH2CHCHCH2)(PhEt)", "note": "As the precursor lands, a ligand already lets go of much of its hold on the metal, so its binding includes that, and its first barriers aren't those of the whole molecule. Whether a search finds such a form is partly chance, and can make similar precursors' binding differ by over 2 eV. The precursor's carbon has no sink in the model's main runs, so any that stays shuts the face, and limits the growth by assumption. A lack of deposition by the precursor alone, or a window's upper end, is therefore no sign that it's stable. In the other limit, if its carbon can also become graphite with no barrier, which may be too easy, the precursor alone first goes on depositing at 200 °C in rev-vdW-DF2. Only bare C atoms and chains become graphite, so any other fragments can jam the face, and delay that by over 100 K.", "rev-vdW-DF2": 473.0, "r²SCAN+rVV10": 498.0, "optB88-vdW": 523.0, "RPBE": 448.0}, {"member": "Ru(CH3)Cp(CO)2", "note": "With shared crowding, 648 K. The precursor's carbon has no sink in the model's main runs, so any that stays shuts the face, and limits the growth by assumption. A lack of deposition by the precursor alone, or a window's upper end, is therefore no sign that it's stable. In the other limit, if its carbon can also become graphite with no barrier, which may be too easy, the precursor alone first goes on depositing at 400 °C in rev-vdW-DF2. Only bare C atoms and chains become graphite, so any other fragments can jam the face, and delay that by over 100 K.", "rev-vdW-DF2": 673.0, "optB88-vdW": 673.0, "RPBE": 573.0}, {"member": "Ru(CO)5", "note": "Perhaps lower in optB88-vdW and RPBE. The precursor's carbon has no sink in the model's main runs, so any that stays shuts the face, and limits the growth by assumption. A lack of deposition by the precursor alone, or a window's upper end, is therefore no sign that it's stable. In the other limit, if its carbon can also become graphite with no barrier, which may be too easy, the precursor alone first goes on depositing at 75 °C in rev-vdW-DF2. Only bare C atoms and chains become graphite, so any other fragments can jam the face, and delay that by over 100 K.", "rev-vdW-DF2": 348.0, "r²SCAN+rVV10": 398.0}, {"member": "Ru(EtCp)(dmpd)", "note": "No temperature can be given in RPBE. The precursor's carbon has no sink in the model's main runs, so any that stays shuts the face, and limits the growth by assumption. A lack of deposition by the precursor alone, or a window's upper end, is therefore no sign that it's stable. In the other limit, if its carbon can also become graphite with no barrier, which may be too easy, the precursor alone first goes on depositing at 250 °C in rev-vdW-DF2. Only bare C atoms and chains become graphite, so any other fragments can jam the face, and delay that by over 100 K.", "rev-vdW-DF2": 523.0, "r²SCAN+rVV10": 548.0, "optB88-vdW": 523.0}, {"member": "Ru(EtCp)2", "note": "No temperature can be given in RPBE. With shared crowding, 548 K. The precursor's carbon has no sink in the model's main runs, so any that stays shuts the face, and limits the growth by assumption. A lack of deposition by the precursor alone, or a window's upper end, is therefore no sign that it's stable. In the other limit, if its carbon can also become graphite with no barrier, which may be too easy, the precursor alone first goes on depositing at 250 °C in rev-vdW-DF2. Only bare C atoms and chains become graphite, so any other fragments can jam the face, and delay that by over 100 K.", "rev-vdW-DF2": 523.0, "r²SCAN+rVV10": 523.0, "optB88-vdW": 523.0}, {"member": "Ru(Me-amd)2(CO)2", "note": "No temperature can be given in RPBE. As the precursor lands, a ligand already lets go of much of its hold on the metal, so its binding includes that, and its first barriers aren't those of the whole molecule. Whether a search finds such a form is partly chance, and can make similar precursors' binding differ by over 2 eV. The precursor's carbon has no sink in the model's main runs, so any that stays shuts the face, and limits the growth by assumption. A lack of deposition by the precursor alone, or a window's upper end, is therefore no sign that it's stable. In the other limit, if its carbon can also become graphite with no barrier, which may be too easy, the precursor alone first goes on depositing at 175 °C in rev-vdW-DF2. Only bare C atoms and chains become graphite, so any other fragments can jam the face, and delay that by over 100 K.", "rev-vdW-DF2": 448.0, "r²SCAN+rVV10": 473.0, "optB88-vdW": 448.0}, {"member": "Ru(MeCp)2", "note": "No temperature can be given in RPBE. The precursor's carbon has no sink in the model's main runs, so any that stays shuts the face, and limits the growth by assumption. A lack of deposition by the precursor alone, or a window's upper end, is therefore no sign that it's stable. In the other limit, if its carbon can also become graphite with no barrier, which may be too easy, the precursor alone first goes on depositing at 375 °C in rev-vdW-DF2. Only bare C atoms and chains become graphite, so any other fragments can jam the face, and delay that by over 100 K.", "rev-vdW-DF2": 648.0, "r²SCAN+rVV10": 698.0, "optB88-vdW": 648.0}, {"member": "Ru(PhEt)(chd)", "note": "No temperature can be given in RPBE. With shared crowding, 523 K. The precursor's carbon has no sink in the model's main runs, so any that stays shuts the face, and limits the growth by assumption. A lack of deposition by the precursor alone, or a window's upper end, is therefore no sign that it's stable. In the other limit, if its carbon can also become graphite with no barrier, which may be too easy, the precursor alone first goes on depositing at 225 °C in rev-vdW-DF2. Only bare C atoms and chains become graphite, so any other fragments can jam the face, and delay that by over 100 K.", "rev-vdW-DF2": 498.0, "r²SCAN+rVV10": 548.0, "optB88-vdW": 498.0}, {"member": "Ru(acac)2(CO)2", "note": "No temperature can be given in RPBE. The precursor's carbon has no sink in the model's main runs, so any that stays shuts the face, and limits the growth by assumption. A lack of deposition by the precursor alone, or a window's upper end, is therefore no sign that it's stable. In the other limit, if its carbon can also become graphite with no barrier, which may be too easy, the precursor alone first goes on depositing at 175 °C in rev-vdW-DF2. Only bare C atoms and chains become graphite, so any other fragments can jam the face, and delay that by over 100 K.", "rev-vdW-DF2": 448.0, "r²SCAN+rVV10": 473.0, "optB88-vdW": 423.0}, {"member": "Ru(acac)3", "note": "No temperature can be given in RPBE. The precursor's carbon has no sink in the model's main runs, so any that stays shuts the face, and limits the growth by assumption. A lack of deposition by the precursor alone, or a window's upper end, is therefore no sign that it's stable. In the other limit, if its carbon can also become graphite with no barrier, which may be too easy, the precursor alone first goes on depositing at 175 °C in rev-vdW-DF2. Only bare C atoms and chains become graphite, so any other fragments can jam the face, and delay that by over 100 K.", "rev-vdW-DF2": 448.0, "r²SCAN+rVV10": 498.0, "optB88-vdW": 448.0}, {"member": "Ru(chd)(CO)3", "note": "The precursor's carbon has no sink in the model's main runs, so any that stays shuts the face, and limits the growth by assumption. A lack of deposition by the precursor alone, or a window's upper end, is therefore no sign that it's stable. In the other limit, if its carbon can also become graphite with no barrier, which may be too easy, the precursor alone first goes on depositing at 100 °C in rev-vdW-DF2. Only bare C atoms and chains become graphite, so any other fragments can jam the face, and delay that by over 100 K.", "optB88-vdW": 348.0}, {"member": "Ru(cod)(CO)3", "note": "The precursor's carbon has no sink in the model's main runs, so any that stays shuts the face, and limits the growth by assumption. A lack of deposition by the precursor alone, or a window's upper end, is therefore no sign that it's stable. In the other limit, if its carbon can also become graphite with no barrier, which may be too easy, the precursor alone first goes on depositing at 325 °C in rev-vdW-DF2. Only bare C atoms and chains become graphite, so any other fragments can jam the face, and delay that by over 100 K.", "rev-vdW-DF2": 598.0, "r²SCAN+rVV10": 623.0, "optB88-vdW": 673.0, "RPBE": 698.0}, {"member": "Ru(cymene)(chd)", "note": "No temperature can be given in RPBE. The precursor's carbon has no sink in the model's main runs, so any that stays shuts the face, and limits the growth by assumption. A lack of deposition by the precursor alone, or a window's upper end, is therefore no sign that it's stable. In the other limit, if its carbon can also become graphite with no barrier, which may be too easy, the precursor alone first goes on depositing at 250 °C in rev-vdW-DF2. Only bare C atoms and chains become graphite, so any other fragments can jam the face, and delay that by over 100 K.", "rev-vdW-DF2": 523.0, "r²SCAN+rVV10": 573.0, "optB88-vdW": 498.0}, {"member": "Ru(cymene)(tmm)", "note": "No temperature can be given in RPBE. The precursor's carbon has no sink in the model's main runs, so any that stays shuts the face, and limits the growth by assumption. A lack of deposition by the precursor alone, or a window's upper end, is therefore no sign that it's stable. In the other limit, if its carbon can also become graphite with no barrier, which may be too easy, the precursor alone first goes on depositing at 250 °C in rev-vdW-DF2. Only bare C atoms and chains become graphite, so any other fragments can jam the face, and delay that by over 100 K.", "rev-vdW-DF2": 523.0, "r²SCAN+rVV10": 573.0, "optB88-vdW": 523.0}, {"member": "Ru(dmbd)(CO)3", "note": "With shared crowding, 573 K. The precursor's carbon has no sink in the model's main runs, so any that stays shuts the face, and limits the growth by assumption. A lack of deposition by the precursor alone, or a window's upper end, is therefore no sign that it's stable. In the other limit, if its carbon can also become graphite with no barrier, which may be too easy, the precursor alone first goes on depositing at 275 °C in rev-vdW-DF2. Only bare C atoms and chains become graphite, so any other fragments can jam the face, and delay that by over 100 K.", "rev-vdW-DF2": 548.0, "r²SCAN+rVV10": 548.0, "optB88-vdW": 548.0, "RPBE": 473.0}, {"member": "Ru(dmpd)2", "note": "No temperature can be given in RPBE. The precursor's carbon has no sink in the model's main runs, so any that stays shuts the face, and limits the growth by assumption. A lack of deposition by the precursor alone, or a window's upper end, is therefore no sign that it's stable. In the other limit, if its carbon can also become graphite with no barrier, which may be too easy, the precursor alone first goes on depositing at 200 °C in rev-vdW-DF2. Only bare C atoms and chains become graphite, so any other fragments can jam the face, and delay that by over 100 K.", "rev-vdW-DF2": 473.0, "r²SCAN+rVV10": 498.0, "optB88-vdW": 473.0}, {"member": "Ru(hfac)2(CO)2", "note": "No temperature can be given in rev-vdW-DF2, r²SCAN+rVV10, optB88-vdW and RPBE. The precursor's carbon has no sink in the model's main runs, so any that stays shuts the face, and limits the growth by assumption. A lack of deposition by the precursor alone, or a window's upper end, is therefore no sign that it's stable. In the other limit, if its carbon can also become graphite with no barrier, which may be too easy, the precursor alone still stops up to 650 °C in rev-vdW-DF2. Other residues, or fragments that don't reach bare C, can still shut the face, so that is no sign of stability either."}, {"member": "Ru(tmm)(CO)3", "note": "The precursor's carbon has no sink in the model's main runs, so any that stays shuts the face, and limits the growth by assumption. A lack of deposition by the precursor alone, or a window's upper end, is therefore no sign that it's stable. In the other limit, if its carbon can also become graphite with no barrier, which may be too easy, the precursor alone first goes on depositing at 300 °C in rev-vdW-DF2. Only bare C atoms and chains become graphite, so any other fragments can jam the face, and delay that by over 100 K.", "rev-vdW-DF2": 573.0, "r²SCAN+rVV10": 598.0, "optB88-vdW": 573.0, "RPBE": 473.0}, {"member": "Ru3(CO)12", "note": "Perhaps lower in RPBE. The precursor's carbon has no sink in the model's main runs, so any that stays shuts the face, and limits the growth by assumption. A lack of deposition by the precursor alone, or a window's upper end, is therefore no sign that it's stable. In the other limit, if its carbon can also become graphite with no barrier, which may be too easy, the precursor alone first goes on depositing at 100 °C in rev-vdW-DF2. Only bare C atoms and chains become graphite, so any other fragments can jam the face, and delay that by over 100 K.", "r²SCAN+rVV10": 398.0, "optB88-vdW": 348.0}, {"member": "RuCp2", "note": "No temperature can be given in RPBE. With shared crowding, 623 K. The precursor's carbon has no sink in the model's main runs, so any that stays shuts the face, and limits the growth by assumption. A lack of deposition by the precursor alone, or a window's upper end, is therefore no sign that it's stable. In the other limit, if its carbon can also become graphite with no barrier, which may be too easy, the precursor alone first goes on depositing at 375 °C in rev-vdW-DF2. Only bare C atoms and chains become graphite, so any other fragments can jam the face, and delay that by over 100 K.", "rev-vdW-DF2": 648.0, "r²SCAN+rVV10": 673.0, "optB88-vdW": 623.0}, {"member": "[RuCl2(CO)3]2", "note": "Its outcome depends on steps whose tops weren't found. The precursor's carbon has no sink in the model's main runs, so any that stays shuts the face, and limits the growth by assumption. A lack of deposition by the precursor alone, or a window's upper end, is therefore no sign that it's stable. In the other limit, if its carbon can also become graphite with no barrier, which may be too easy, the precursor alone first goes on depositing at 300 °C in rev-vdW-DF2. Only bare C atoms and chains become graphite, so any other fragments can jam the face, and delay that by over 100 K. RuCl3 (which is assumed to be as volatile as RuI3) leaves as fast as its vapour pressure in the model allows at 425 to 475 °C in rev-vdW-DF2; 375 to 550 °C in r²SCAN+rVV10; 425 to 525 °C in optB88-vdW. That rate is an upper bound, and the pressure can be several powers of ten off, so any etching, onset or end of growth there is unsure.", "rev-vdW-DF2": 573.0, "r²SCAN+rVV10": 623.0, "optB88-vdW": 598.0, "RPBE": 623.0}]}, {"quantity": "the width of the film's window of self-limited growth up to 400 °C, in K (25 for each temperature in it)", "methods_and_checks": ["Our own mean-field simulations of thermal ALD on one face of the film, every 25 °C from 50 to 650 °C, with rate constants from plane-wave DFT: rev-vdW-DF2's structures and vibrations, and each functional's single points. Doses are 10 Pa of the precursor for 2 s and 100 Pa of each co-reactant for 10 s. optB88-vdW is close kin to rev-vdW-DF2, and RPBE has no dispersion, which can give a molecule a false barrier to landing. The model has only the film's own surface and buries free carbon only where a quantity says so, so it can miss the decomposition that ends a real window. It assumes that by-products never return, so that an uphill cycle can run, that a dose of Si or B limits itself, and that just one layer of a compound film can react in a cycle, and mixes freely. It also assumes that H and a co-reactant's own species don't crowd the precursor's, though in DFT's layers they do. Many windows rest on that, so a note gives rev-vdW-DF2's value with shared crowding where it differs. Each cycle has its own list of steps, whose choice can change a carbon-bearing precursor's growth hundreds of times, and decide whether there is any. A full layer can jam, since a step's products need their whole size in it, which can give a false lack of growth. Growth can be very sensitive to those sizes: making one residue 7% smaller cut one cycle's a hundredfold, and giving fragments that differ only in H their own sizes, in place of one, moved some onsets by over 200 K, in several functionals alike. Growth counts as the film's where it's near its composition, the precursor doesn't go on depositing with its residues, and no one foreign solid stays favoured, with over one atom a nm² of its foreign elements on the face, through all the doses (in unlimited growth, the precursor's) of the last cycle, or of most of the last ones where they swing. One usually is after some dose, so a real film may be impure. Growth doesn't count as self-limited where a longer dose of the precursor, or of a co-reactant with Al or Zn, was found to raise the deposit steeply, to several layers. All four functionals put every checked deposition from a halide, a carbonyl or RuO4 too far uphill, by about half of its enthalpy's mean size, so a lack of growth, or etching, may be false even where they agree. This model missed our pass mark against published processes (70% of each outcome right, and temperatures within 50 K, better than guessing their median and 75% in order). So did an earlier version, whose cases guided its changes. It ran at its own doses, on flat faces, and is fitted to no case, but wasn't built blind to any. Growth counted, self-limited or not, at any temperature that the paper tried, unless one foreign solid stayed favoured. The figures are rev-vdW-DF2's. Its new cases are too few for a pass. Of 6 processes that grew the metal, it grew it in 3, but all of those are just old cases with one more dose. In 6 that grew an oxide or a nitride, it grew no metal, but nothing else either. For 7 precursors, its temperatures of decomposition were a mean 219 K from the published ones (42% of the absolute temperature; +162 K with its sign), or 120 K (23%; +40 K) if their carbon can become graphite, against 85 K for guessing their median. Many of the published ones are only upper bounds, and one is disputed. On the old cases, which are no test of the changes, it grew the metal in 19 of the 24 that did (RPBE in 4, and rev-vdW-DF2 in 2 if every adsorbate crowds every other), and wrongly in 3 of the 11 that didn't. It was off by 78 K (16%; +58 K) in 18 lowest reported temperatures of growth, against 47 K for guessing, and by 267 K (50%; +255 K) in 8 of decomposition, or 126 K (24%; +37 K) with graphite, against 86 K. Temperatures outside 50 to 650 °C count as those ends, and without graphite 9 of the 15 precursors didn't decompose below 650 °C. Most of the processes that grew the metal burn the ligands of Ru, Rh or Ir, and none confirms the model's growth from a chloride, or of a silicide or an aluminide. The model also missed our pass mark on published processes for Co, Cu, Ni, Pt, W and four nitrides, with no silicide or aluminide among them. They were listed beforehand, but the model was then changed after runs on closely related cycles, and a few weren't calculated. In rev-vdW-DF2 it grew the metal in 13 of 15 that did (7 if every adsorbate crowds every other, and 4 in RPBE), though two of those were only a Cu precursor's own decomposition. The count stayed at 13 until more of nitrogen's steps were added, which made it 14, but that came after these results had been seen, so the gain is no test. It grew the metal in just 2 of 12 more that had been set aside as poorer tests. It grew a conducting nitride in 2 of 10 that did, and only from 450 °C. Of 28 that gave an oxide, another nitride or nothing, it wrongly grew the conductor in 11 (4 with that crowding), and nothing in 14. With O₂ or O₃ as the only co-reactant, all 12 processes of Co, Cu, Ni and W really gave oxides, but it gave the metal in 7. It was off by a mean 122 K (23% of the absolute temperature; +89 K with its sign) in 11 lowest reported temperatures of growth, most of all on the nitrides, against 79 K for guessing their median. In 11 temperatures of decomposition, many only bounds and none on Cu or Ni, it was off by 264 K (51%; +264 K), or 135 K (26%; +84 K) with graphite, against 66 K. Those figures count as 650 °C the 2 that didn't grow below that, and the 7 that didn't decompose (1 with graphite)."], "members": [{"member": "Ru(C2H5)Cp(CO)2", "note": "The precursor's carbon has no sink in the model's main runs, so any that stays shuts the face, and limits the growth by assumption. A lack of deposition by the precursor alone, or a window's upper end, is therefore no sign that it's stable. In the other limit, if its carbon can also become graphite with no barrier, which may be too easy, the precursor alone first goes on depositing at 375 °C in rev-vdW-DF2. Only bare C atoms and chains become graphite, so any other fragments can jam the face, and delay that by over 100 K. At 400 and 475 °C in rev-vdW-DF2; 400 and 475 °C in optB88-vdW the cycles don't settle, but swing, and their mean is given. Such swings need the model's uniform layer, and may not be real.", "r²SCAN+rVV10": 0.0, "optB88-vdW": 0.0, "RPBE": 0.0}, {"member": "Ru(C6H6)(chd)", "note": "With shared crowding, 0 K. The precursor's own deposition leaves 0 K of rev-vdW-DF2's window if its carbon can also become graphite with no barrier. At 400 °C rev-vdW-DF2 favours solid C after Ru(C6H6)(chd), by 0.68 eV an atom. The model keeps such atoms on top, for another dose to remove, so a real film may be less pure, or that solid. The precursor's carbon has no sink in the model's main runs, so any that stays shuts the face, and limits the growth by assumption. A lack of deposition by the precursor alone, or a window's upper end, is therefore no sign that it's stable. In the other limit, if its carbon can also become graphite with no barrier, which may be too easy, the precursor alone first goes on depositing at 50 °C in rev-vdW-DF2. Only bare C atoms and chains become graphite, so any other fragments can jam the face, and delay that by over 100 K. Growth counts as self-limited at 350 to 650 °C in rev-vdW-DF2; 400 to 650 °C in r²SCAN+rVV10; 350 to 650 °C in optB88-vdW, though it's unlimited at a lower temperature. Only thresholds tell the two apart, so it may still rise in step with the dose. ", "r²SCAN+rVV10": 0.0, "optB88-vdW": 0.0, "RPBE": 0.0}, {"member": "Ru(C6H6)(tmm)", "note": "With shared crowding, 0 K. The precursor's own deposition leaves 0 K of rev-vdW-DF2's window if its carbon can also become graphite with no barrier. At 400 °C rev-vdW-DF2 favours solid C after Ru(C6H6)(tmm), by 0.88 eV an atom. The model keeps such atoms on top, for another dose to remove, so a real film may be less pure, or that solid. The precursor's carbon has no sink in the model's main runs, so any that stays shuts the face, and limits the growth by assumption. A lack of deposition by the precursor alone, or a window's upper end, is therefore no sign that it's stable. In the other limit, if its carbon can also become graphite with no barrier, which may be too easy, the precursor alone first goes on depositing at 275 °C in rev-vdW-DF2. Only bare C atoms and chains become graphite, so any other fragments can jam the face, and delay that by over 100 K.", "r²SCAN+rVV10": 0.0, "optB88-vdW": 25.0, "RPBE": 0.0}, {"member": "Ru(CH2CHCH2)2(cod)", "note": "The precursor's carbon has no sink in the model's main runs, so any that stays shuts the face, and limits the growth by assumption. A lack of deposition by the precursor alone, or a window's upper end, is therefore no sign that it's stable. In the other limit, if its carbon can also become graphite with no barrier, which may be too easy, the precursor alone first goes on depositing at 350 °C in rev-vdW-DF2. Only bare C atoms and chains become graphite, so any other fragments can jam the face, and delay that by over 100 K. At 400 °C in r²SCAN+rVV10; 350 °C in optB88-vdW the cycles don't settle, but swing, and their mean is given. Such swings need the model's uniform layer, and may not be real.", "r²SCAN+rVV10": 0.0, "optB88-vdW": 0.0, "RPBE": 0.0}, {"member": "Ru(CH2CHCHCH2)(CO)3", "note": "As the precursor lands, a ligand already lets go of much of its hold on the metal, so its binding includes that, and its first barriers aren't those of the whole molecule. Whether a search finds such a form is partly chance, and can make similar precursors' binding differ by over 2 eV. The precursor's carbon has no sink in the model's main runs, so any that stays shuts the face, and limits the growth by assumption. A lack of deposition by the precursor alone, or a window's upper end, is therefore no sign that it's stable. In the other limit, if its carbon can also become graphite with no barrier, which may be too easy, the precursor alone first goes on depositing at 250 °C in rev-vdW-DF2. Only bare C atoms and chains become graphite, so any other fragments can jam the face, and delay that by over 100 K.", "r²SCAN+rVV10": 0.0, "optB88-vdW": 0.0, "RPBE": 0.0}, {"member": "Ru(CH2CHCHCH2)(PhEt)", "note": "As the precursor lands, a ligand already lets go of much of its hold on the metal, so its binding includes that, and its first barriers aren't those of the whole molecule. Whether a search finds such a form is partly chance, and can make similar precursors' binding differ by over 2 eV. The precursor's carbon has no sink in the model's main runs, so any that stays shuts the face, and limits the growth by assumption. A lack of deposition by the precursor alone, or a window's upper end, is therefore no sign that it's stable. In the other limit, if its carbon can also become graphite with no barrier, which may be too easy, the precursor alone first goes on depositing at 200 °C in rev-vdW-DF2. Only bare C atoms and chains become graphite, so any other fragments can jam the face, and delay that by over 100 K.", "r²SCAN+rVV10": 0.0, "optB88-vdW": 0.0, "RPBE": 0.0}, {"member": "Ru(CH3)Cp(CO)2", "note": "The precursor's carbon has no sink in the model's main runs, so any that stays shuts the face, and limits the growth by assumption. A lack of deposition by the precursor alone, or a window's upper end, is therefore no sign that it's stable. In the other limit, if its carbon can also become graphite with no barrier, which may be too easy, the precursor alone first goes on depositing at 400 °C in rev-vdW-DF2. Only bare C atoms and chains become graphite, so any other fragments can jam the face, and delay that by over 100 K. At 400 and 500 °C in rev-vdW-DF2; 525 °C in r²SCAN+rVV10; 400 and 475 °C in optB88-vdW the cycles don't settle, but swing, and their mean is given. Such swings need the model's uniform layer, and may not be real.", "r²SCAN+rVV10": 0.0, "optB88-vdW": 0.0, "RPBE": 0.0}, {"member": "Ru(CO)5", "note": "The precursor's carbon has no sink in the model's main runs, so any that stays shuts the face, and limits the growth by assumption. A lack of deposition by the precursor alone, or a window's upper end, is therefore no sign that it's stable. In the other limit, if its carbon can also become graphite with no barrier, which may be too easy, the precursor alone first goes on depositing at 75 °C in rev-vdW-DF2. Only bare C atoms and chains become graphite, so any other fragments can jam the face, and delay that by over 100 K.", "r²SCAN+rVV10": 0.0, "optB88-vdW": 0.0, "RPBE": 0.0}, {"member": "Ru(EtCp)(dmpd)", "note": "The precursor's carbon has no sink in the model's main runs, so any that stays shuts the face, and limits the growth by assumption. A lack of deposition by the precursor alone, or a window's upper end, is therefore no sign that it's stable. In the other limit, if its carbon can also become graphite with no barrier, which may be too easy, the precursor alone first goes on depositing at 250 °C in rev-vdW-DF2. Only bare C atoms and chains become graphite, so any other fragments can jam the face, and delay that by over 100 K.", "r²SCAN+rVV10": 0.0, "optB88-vdW": 0.0, "RPBE": 0.0}, {"member": "Ru(EtCp)2", "note": "The precursor's carbon has no sink in the model's main runs, so any that stays shuts the face, and limits the growth by assumption. A lack of deposition by the precursor alone, or a window's upper end, is therefore no sign that it's stable. In the other limit, if its carbon can also become graphite with no barrier, which may be too easy, the precursor alone first goes on depositing at 250 °C in rev-vdW-DF2. Only bare C atoms and chains become graphite, so any other fragments can jam the face, and delay that by over 100 K.", "r²SCAN+rVV10": 0.0, "optB88-vdW": 25.0, "RPBE": 0.0}, {"member": "Ru(Me-amd)2(CO)2", "note": "With shared crowding, 0 K. The precursor's own deposition leaves 0 K of rev-vdW-DF2's window if its carbon can also become graphite with no barrier. At 350 °C rev-vdW-DF2 favours solid C after Ru(Me-amd)2(CO)2, by 1.01 eV an atom. The model keeps such atoms on top, for another dose to remove, so a real film may be less pure, or that solid. As the precursor lands, a ligand already lets go of much of its hold on the metal, so its binding includes that, and its first barriers aren't those of the whole molecule. Whether a search finds such a form is partly chance, and can make similar precursors' binding differ by over 2 eV. The precursor's carbon has no sink in the model's main runs, so any that stays shuts the face, and limits the growth by assumption. A lack of deposition by the precursor alone, or a window's upper end, is therefore no sign that it's stable. In the other limit, if its carbon can also become graphite with no barrier, which may be too easy, the precursor alone first goes on depositing at 175 °C in rev-vdW-DF2. Only bare C atoms and chains become graphite, so any other fragments can jam the face, and delay that by over 100 K.", "r²SCAN+rVV10": 75.0, "optB88-vdW": 100.0, "RPBE": 0.0}, {"member": "Ru(MeCp)2", "note": "The precursor's carbon has no sink in the model's main runs, so any that stays shuts the face, and limits the growth by assumption. A lack of deposition by the precursor alone, or a window's upper end, is therefore no sign that it's stable. In the other limit, if its carbon can also become graphite with no barrier, which may be too easy, the precursor alone first goes on depositing at 375 °C in rev-vdW-DF2. Only bare C atoms and chains become graphite, so any other fragments can jam the face, and delay that by over 100 K.", "r²SCAN+rVV10": 0.0, "optB88-vdW": 0.0, "RPBE": 0.0}, {"member": "Ru(PF3)5", "r²SCAN+rVV10": 0.0, "optB88-vdW": 0.0, "RPBE": 0.0}, {"member": "Ru(PhEt)(chd)", "note": "The precursor's carbon has no sink in the model's main runs, so any that stays shuts the face, and limits the growth by assumption. A lack of deposition by the precursor alone, or a window's upper end, is therefore no sign that it's stable. In the other limit, if its carbon can also become graphite with no barrier, which may be too easy, the precursor alone first goes on depositing at 225 °C in rev-vdW-DF2. Only bare C atoms and chains become graphite, so any other fragments can jam the face, and delay that by over 100 K.", "r²SCAN+rVV10": 0.0, "optB88-vdW": 0.0, "RPBE": 0.0}, {"member": "Ru(acac)2(CO)2", "note": "With shared crowding, 0 K. The precursor's own deposition leaves 0 K of rev-vdW-DF2's window if its carbon can also become graphite with no barrier. At 400 °C rev-vdW-DF2 favours solid C after Ru(acac)2(CO)2, by 0.90 eV an atom. The model keeps such atoms on top, for another dose to remove, so a real film may be less pure, or that solid. The precursor's carbon has no sink in the model's main runs, so any that stays shuts the face, and limits the growth by assumption. A lack of deposition by the precursor alone, or a window's upper end, is therefore no sign that it's stable. In the other limit, if its carbon can also become graphite with no barrier, which may be too easy, the precursor alone first goes on depositing at 175 °C in rev-vdW-DF2. Only bare C atoms and chains become graphite, so any other fragments can jam the face, and delay that by over 100 K.", "r²SCAN+rVV10": 0.0, "optB88-vdW": 25.0, "RPBE": 0.0}, {"member": "Ru(acac)3", "note": "With shared crowding, 0 K. The precursor's own deposition leaves 0 K of rev-vdW-DF2's window if its carbon can also become graphite with no barrier. At 400 °C rev-vdW-DF2 favours solid C after Ru(acac)3, by 0.80 eV an atom. The model keeps such atoms on top, for another dose to remove, so a real film may be less pure, or that solid. The precursor's carbon has no sink in the model's main runs, so any that stays shuts the face, and limits the growth by assumption. A lack of deposition by the precursor alone, or a window's upper end, is therefore no sign that it's stable. In the other limit, if its carbon can also become graphite with no barrier, which may be too easy, the precursor alone first goes on depositing at 175 °C in rev-vdW-DF2. Only bare C atoms and chains become graphite, so any other fragments can jam the face, and delay that by over 100 K. At 325 °C in rev-vdW-DF2; 300 °C in optB88-vdW the cycles don't settle, but swing, and their mean is given. Such swings need the model's uniform layer, and may not be real.", "r²SCAN+rVV10": 0.0, "optB88-vdW": 50.0, "RPBE": 0.0}, {"member": "Ru(chd)(CO)3", "note": "The precursor's carbon has no sink in the model's main runs, so any that stays shuts the face, and limits the growth by assumption. A lack of deposition by the precursor alone, or a window's upper end, is therefore no sign that it's stable. In the other limit, if its carbon can also become graphite with no barrier, which may be too easy, the precursor alone first goes on depositing at 100 °C in rev-vdW-DF2. Only bare C atoms and chains become graphite, so any other fragments can jam the face, and delay that by over 100 K.", "r²SCAN+rVV10": 0.0, "optB88-vdW": 0.0, "RPBE": 0.0}, {"member": "Ru(cod)(CO)3", "note": "The precursor's carbon has no sink in the model's main runs, so any that stays shuts the face, and limits the growth by assumption. A lack of deposition by the precursor alone, or a window's upper end, is therefore no sign that it's stable. In the other limit, if its carbon can also become graphite with no barrier, which may be too easy, the precursor alone first goes on depositing at 325 °C in rev-vdW-DF2. Only bare C atoms and chains become graphite, so any other fragments can jam the face, and delay that by over 100 K. At 375 to 425 °C in rev-vdW-DF2; 375 to 400 °C in optB88-vdW the cycles don't settle, but swing, and their mean is given. Such swings need the model's uniform layer, and may not be real.", "r²SCAN+rVV10": 0.0, "optB88-vdW": 0.0, "RPBE": 0.0}, {"member": "Ru(cymene)(chd)", "note": "The precursor's carbon has no sink in the model's main runs, so any that stays shuts the face, and limits the growth by assumption. A lack of deposition by the precursor alone, or a window's upper end, is therefore no sign that it's stable. In the other limit, if its carbon can also become graphite with no barrier, which may be too easy, the precursor alone first goes on depositing at 250 °C in rev-vdW-DF2. Only bare C atoms and chains become graphite, so any other fragments can jam the face, and delay that by over 100 K. At 350 to 400 °C in rev-vdW-DF2; 400 °C in r²SCAN+rVV10; 350 °C in optB88-vdW the cycles don't settle, but swing, and their mean is given. Such swings need the model's uniform layer, and may not be real.", "r²SCAN+rVV10": 0.0, "optB88-vdW": 0.0, "RPBE": 0.0}, {"member": "Ru(cymene)(tmm)", "note": "The precursor's carbon has no sink in the model's main runs, so any that stays shuts the face, and limits the growth by assumption. A lack of deposition by the precursor alone, or a window's upper end, is therefore no sign that it's stable. In the other limit, if its carbon can also become graphite with no barrier, which may be too easy, the precursor alone first goes on depositing at 250 °C in rev-vdW-DF2. Only bare C atoms and chains become graphite, so any other fragments can jam the face, and delay that by over 100 K.", "r²SCAN+rVV10": 0.0, "optB88-vdW": 0.0, "RPBE": 0.0}, {"member": "Ru(dmbd)(CO)3", "note": "With shared crowding, 0 K. The precursor's own deposition leaves 0 K of rev-vdW-DF2's window if its carbon can also become graphite with no barrier. At 400 °C rev-vdW-DF2 favours solid C after Ru(dmbd)(CO)3, by 1.12 eV an atom. The model keeps such atoms on top, for another dose to remove, so a real film may be less pure, or that solid. The precursor's carbon has no sink in the model's main runs, so any that stays shuts the face, and limits the growth by assumption. A lack of deposition by the precursor alone, or a window's upper end, is therefore no sign that it's stable. In the other limit, if its carbon can also become graphite with no barrier, which may be too easy, the precursor alone first goes on depositing at 275 °C in rev-vdW-DF2. Only bare C atoms and chains become graphite, so any other fragments can jam the face, and delay that by over 100 K.", "r²SCAN+rVV10": 0.0, "optB88-vdW": 0.0, "RPBE": 0.0}, {"member": "Ru(dmpd)2", "note": "With shared crowding, 0 K. The precursor's own deposition leaves 0 K of rev-vdW-DF2's window if its carbon can also become graphite with no barrier. At 400 °C rev-vdW-DF2 favours solid C after Ru(dmpd)2, by 1.06 eV an atom. The model keeps such atoms on top, for another dose to remove, so a real film may be less pure, or that solid. The precursor's carbon has no sink in the model's main runs, so any that stays shuts the face, and limits the growth by assumption. A lack of deposition by the precursor alone, or a window's upper end, is therefore no sign that it's stable. In the other limit, if its carbon can also become graphite with no barrier, which may be too easy, the precursor alone first goes on depositing at 200 °C in rev-vdW-DF2. Only bare C atoms and chains become graphite, so any other fragments can jam the face, and delay that by over 100 K. At 350 °C in rev-vdW-DF2; 400 °C in r²SCAN+rVV10 the cycles don't settle, but swing, and their mean is given. Such swings need the model's uniform layer, and may not be real.", "r²SCAN+rVV10": 0.0, "optB88-vdW": 25.0, "RPBE": 0.0}, {"member": "Ru(hfac)2(CO)2", "note": "With shared crowding, 0 K. At 400 °C rev-vdW-DF2 favours solid C after Ru(hfac)2(CO)2, by 0.34 eV an atom. The model keeps such atoms on top, for another dose to remove, so a real film may be less pure, or that solid. The precursor's carbon has no sink in the model's main runs, so any that stays shuts the face, and limits the growth by assumption. A lack of deposition by the precursor alone, or a window's upper end, is therefore no sign that it's stable. In the other limit, if its carbon can also become graphite with no barrier, which may be too easy, the precursor alone still stops up to 650 °C in rev-vdW-DF2. Other residues, or fragments that don't reach bare C, can still shut the face, so that is no sign of stability either.", "r²SCAN+rVV10": 25.0, "optB88-vdW": 50.0, "RPBE": 0.0}, {"member": "Ru(tmm)(CO)3", "note": "The precursor's carbon has no sink in the model's main runs, so any that stays shuts the face, and limits the growth by assumption. A lack of deposition by the precursor alone, or a window's upper end, is therefore no sign that it's stable. In the other limit, if its carbon can also become graphite with no barrier, which may be too easy, the precursor alone first goes on depositing at 300 °C in rev-vdW-DF2. Only bare C atoms and chains become graphite, so any other fragments can jam the face, and delay that by over 100 K.", "r²SCAN+rVV10": 0.0, "optB88-vdW": 0.0, "RPBE": 0.0}, {"member": "Ru3(CO)12", "note": "The precursor's carbon has no sink in the model's main runs, so any that stays shuts the face, and limits the growth by assumption. A lack of deposition by the precursor alone, or a window's upper end, is therefore no sign that it's stable. In the other limit, if its carbon can also become graphite with no barrier, which may be too easy, the precursor alone first goes on depositing at 100 °C in rev-vdW-DF2. Only bare C atoms and chains become graphite, so any other fragments can jam the face, and delay that by over 100 K.", "r²SCAN+rVV10": 0.0, "optB88-vdW": 0.0, "RPBE": 0.0}, {"member": "RuCl4", "note": "RuCl3 (which is assumed to be as volatile as RuI3) leaves as fast as its vapour pressure in the model allows at 400 to 575 °C in rev-vdW-DF2; 350 to 600 °C in r²SCAN+rVV10; 425 to 625 °C in optB88-vdW. That rate is an upper bound, and the pressure can be several powers of ten off, so any etching, onset or end of growth there is unsure. Each functional takes free RuCl4 at its own lowest spin, with 0 unpaired electrons in rev-vdW-DF2, but 4 in r²SCAN+rVV10. On the face they all began from rev-vdW-DF2's spin, so one that favours another may bind it too weakly, by up to several tenths of an eV.", "r²SCAN+rVV10": 0.0, "optB88-vdW": 0.0, "RPBE": 0.0}, {"member": "RuCp2", "note": "The precursor's carbon has no sink in the model's main runs, so any that stays shuts the face, and limits the growth by assumption. A lack of deposition by the precursor alone, or a window's upper end, is therefore no sign that it's stable. In the other limit, if its carbon can also become graphite with no barrier, which may be too easy, the precursor alone first goes on depositing at 375 °C in rev-vdW-DF2. Only bare C atoms and chains become graphite, so any other fragments can jam the face, and delay that by over 100 K. At 400 and 500 °C in rev-vdW-DF2; 550 °C in r²SCAN+rVV10; 400 and 475 °C in optB88-vdW the cycles don't settle, but swing, and their mean is given. Such swings need the model's uniform layer, and may not be real.", "r²SCAN+rVV10": 0.0, "optB88-vdW": 0.0, "RPBE": 0.0}, {"member": "RuF5", "note": "With shared crowding, 0 K. RuF4 (which is assumed to be as volatile as RhF4) leaves as fast as its vapour pressure in the model allows at 175 to 200 °C in r²SCAN+rVV10; 150 °C in optB88-vdW. That rate is an upper bound, and the pressure can be several powers of ten off, so any etching, onset or end of growth there is unsure. Up to 400 °C the film is etched as RuF4 (which is assumed to be as volatile as RhF4) in only some functionals (350 to 400 °C in RPBE), so that may be their error.", "r²SCAN+rVV10": 25.0, "optB88-vdW": 50.0, "RPBE": 0.0}, {"member": "RuH2(PF3)4", "r²SCAN+rVV10": 0.0, "optB88-vdW": 0.0, "RPBE": 0.0}, {"member": "RuO4", "note": "With shared crowding, 0 K. At 375 °C rev-vdW-DF2 favours solid RuO2 after RuO4, by 0.19 eV an atom. The model keeps such atoms on top, for another dose to remove, so a real film may be less pure, or that solid. RuO3 leaves as fast as its vapour pressure in the model allows at 425 to 650 °C in rev-vdW-DF2; 625 to 650 °C in r²SCAN+rVV10; 450 to 650 °C in optB88-vdW. That rate is an upper bound, and the pressure can be several powers of ten off, so any etching, onset or end of growth there is unsure. Up to 400 °C the film is etched as RuO3 in only some functionals (375 to 400 °C in RPBE), so that may be their error. At 375 °C that gas's vapour pressure is about 1e-7 Pa in rev-vdW-DF2, 1e-12 Pa in r²SCAN+rVV10, 1e-7 Pa in optB88-vdW and 1e4 Pa in RPBE.", "r²SCAN+rVV10": 0.0, "optB88-vdW": 25.0, "RPBE": 0.0}, {"member": "RuOF4", "note": "RuF4 (which is assumed to be as volatile as RhF4) or RuOF3 (which is assumed to be as volatile as MoOF3) leaves as fast as its vapour pressure in the model allows at 100 °C in rev-vdW-DF2; 150 to 175 °C in r²SCAN+rVV10; 150 °C in optB88-vdW. That rate is an upper bound, and the pressure can be several powers of ten off, so any etching, onset or end of growth there is unsure. Up to 400 °C the film is etched as RuOF3 (which is assumed to be as volatile as MoOF3) in only some functionals (350 to 400 °C in RPBE), so that may be their error. Up to 400 °C the film is etched as RuF4 (which is assumed to be as volatile as RhF4) in only some functionals (300 to 325 °C in RPBE), so that may be their error. Whether the film grows up to 400 °C in rev-vdW-DF2 is reversed if a metal atom can join or leave the film with one halogen, as at a kink.", "r²SCAN+rVV10": 0.0, "optB88-vdW": 0.0, "RPBE": 0.0}, {"member": "[RuCl2(CO)3]2", "note": "Its outcome depends on steps whose tops weren't found. The precursor's carbon has no sink in the model's main runs, so any that stays shuts the face, and limits the growth by assumption. A lack of deposition by the precursor alone, or a window's upper end, is therefore no sign that it's stable. In the other limit, if its carbon can also become graphite with no barrier, which may be too easy, the precursor alone first goes on depositing at 300 °C in rev-vdW-DF2. Only bare C atoms and chains become graphite, so any other fragments can jam the face, and delay that by over 100 K. RuCl3 (which is assumed to be as volatile as RuI3) leaves as fast as its vapour pressure in the model allows at 425 to 475 °C in rev-vdW-DF2; 375 to 550 °C in r²SCAN+rVV10; 425 to 525 °C in optB88-vdW. That rate is an upper bound, and the pressure can be several powers of ten off, so any etching, onset or end of growth there is unsure.", "r²SCAN+rVV10": 0.0, "optB88-vdW": 0.0, "RPBE": 0.0}]}]}